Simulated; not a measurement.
{"series": "Thermal ALD on Ru(0001) with (CH3)3CNH2", "what_changes": "the metal's precursor", "about": "These values are gathered from the members' own records, and the series may have further members that aren't given here. A pair of members is compared in the methods that have both. The methods disagree on it if two put it in opposite orders, each by more than any stated margin, and it's otherwise too close to tell if one is within that margin. Signs are counted likewise. A percentage is null where the mean size is within the margin. Agreement between methods doesn't show that they're right.", "quantities": [{"quantity": "the lowest temperature at which the film grows, limited or not, in K", "methods_and_checks": ["Our own mean-field simulations of thermal ALD on one face of the film, every 25 °C from 50 to 650 °C, with rate constants from plane-wave DFT: rev-vdW-DF2's structures and vibrations, and each functional's single points. Doses are 10 Pa of the precursor for 2 s and 100 Pa of each co-reactant for 10 s. optB88-vdW is close kin to rev-vdW-DF2, and RPBE has no dispersion, which can give a molecule a false barrier to landing. The model has only the film's own surface and buries free carbon only where a quantity says so, so it can miss the decomposition that ends a real window. It assumes that by-products never return, so that an uphill cycle can run, that a dose of Si or B limits itself, and that just one layer of a compound film can react in a cycle, and mixes freely. It also assumes that H and a co-reactant's own species don't crowd the precursor's, though in DFT's layers they do. Many windows rest on that, so a note gives rev-vdW-DF2's value with shared crowding where it differs. Each cycle has its own list of steps, whose choice can change a carbon-bearing precursor's growth hundreds of times, and decide whether there is any. A full layer can jam, since a step's products need their whole size in it, which can give a false lack of growth. Growth can be very sensitive to those sizes: making one residue 7% smaller cut one cycle's a hundredfold, and giving fragments that differ only in H their own sizes, in place of one, moved some onsets by over 200 K, in several functionals alike. Growth counts as the film's where it's near its composition, the precursor doesn't go on depositing with its residues, and no one foreign solid stays favoured, with over one atom a nm² of its foreign elements on the face, through all the doses (in unlimited growth, the precursor's) of the last cycle, or of most of the last ones where they swing. One usually is after some dose, so a real film may be impure. Growth doesn't count as self-limited where a longer dose of the precursor, or of a co-reactant with Al or Zn, was found to raise the deposit steeply, to several layers. All four functionals put every checked deposition from a halide, a carbonyl or RuO4 too far uphill, by about half of its enthalpy's mean size, so a lack of growth, or etching, may be false even where they agree. This model missed our pass mark against published processes (70% of each outcome right, and temperatures within 50 K, better than guessing their median and 75% in order). So did an earlier version, whose cases guided its changes. It ran at its own doses, on flat faces, and is fitted to no case, but wasn't built blind to any. Growth counted, self-limited or not, at any temperature that the paper tried, unless one foreign solid stayed favoured. The figures are rev-vdW-DF2's. Its new cases are too few for a pass. Of 6 processes that grew the metal, it grew it in 3, but all of those are just old cases with one more dose. In 6 that grew an oxide or a nitride, it grew no metal, but nothing else either. For 7 precursors, its temperatures of decomposition were a mean 219 K from the published ones (42% of the absolute temperature; +162 K with its sign), or 120 K (23%; +40 K) if their carbon can become graphite, against 85 K for guessing their median. Many of the published ones are only upper bounds, and one is disputed. On the old cases, which are no test of the changes, it grew the metal in 19 of the 24 that did (RPBE in 4, and rev-vdW-DF2 in 2 if every adsorbate crowds every other), and wrongly in 3 of the 11 that didn't. It was off by 78 K (16%; +58 K) in 18 lowest reported temperatures of growth, against 47 K for guessing, and by 267 K (50%; +255 K) in 8 of decomposition, or 126 K (24%; +37 K) with graphite, against 86 K. Temperatures outside 50 to 650 °C count as those ends, and without graphite 9 of the 15 precursors didn't decompose below 650 °C. Most of the processes that grew the metal burn the ligands of Ru, Rh or Ir, and none confirms the model's growth from a chloride, or of a silicide or an aluminide. The model also missed our pass mark on published processes for Co, Cu, Ni, Pt, W and four nitrides, with no silicide or aluminide among them. They were listed beforehand, but the model was then changed after runs on closely related cycles, and a few weren't calculated. In rev-vdW-DF2 it grew the metal in 13 of 15 that did (7 if every adsorbate crowds every other, and 4 in RPBE), though two of those were only a Cu precursor's own decomposition. The count stayed at 13 until more of nitrogen's steps were added, which made it 14, but that came after these results had been seen, so the gain is no test. It grew the metal in just 2 of 12 more that had been set aside as poorer tests. It grew a conducting nitride in 2 of 10 that did, and only from 450 °C. Of 28 that gave an oxide, another nitride or nothing, it wrongly grew the conductor in 11 (4 with that crowding), and nothing in 14. With O₂ or O₃ as the only co-reactant, all 12 processes of Co, Cu, Ni and W really gave oxides, but it gave the metal in 7. It was off by a mean 122 K (23% of the absolute temperature; +89 K with its sign) in 11 lowest reported temperatures of growth, most of all on the nitrides, against 79 K for guessing their median. In 11 temperatures of decomposition, many only bounds and none on Cu or Ni, it was off by 264 K (51%; +264 K), or 135 K (26%; +84 K) with graphite, against 66 K. Those figures count as 650 °C the 2 that didn't grow below that, and the 7 that didn't decompose (1 with graphite)."], "members": [{"member": "Ru(C2H5)Cp(CO)2", "note": "None up to 923 K in rev-vdW-DF2, r²SCAN+rVV10, optB88-vdW and RPBE. The precursor's carbon has no sink in the model's main runs, so any that stays shuts the face, and limits the growth by assumption. A lack of deposition by the precursor alone, or a window's upper end, is therefore no sign that it's stable. In the other limit, if its carbon can also become graphite with no barrier, which may be too easy, the precursor alone first goes on depositing at 375 °C in rev-vdW-DF2. Only bare C atoms and chains become graphite, so any other fragments can jam the face, and delay that by over 100 K."}, {"member": "Ru(C6H6)(chd)", "note": "None up to 923 K in rev-vdW-DF2, r²SCAN+rVV10, optB88-vdW and RPBE. The precursor's carbon has no sink in the model's main runs, so any that stays shuts the face, and limits the growth by assumption. A lack of deposition by the precursor alone, or a window's upper end, is therefore no sign that it's stable. In the other limit, if its carbon can also become graphite with no barrier, which may be too easy, the precursor alone first goes on depositing at 50 °C in rev-vdW-DF2. Only bare C atoms and chains become graphite, so any other fragments can jam the face, and delay that by over 100 K."}, {"member": "Ru(C6H6)(tmm)", "note": "None up to 923 K in rev-vdW-DF2, r²SCAN+rVV10, optB88-vdW and RPBE. The precursor's carbon has no sink in the model's main runs, so any that stays shuts the face, and limits the growth by assumption. A lack of deposition by the precursor alone, or a window's upper end, is therefore no sign that it's stable. In the other limit, if its carbon can also become graphite with no barrier, which may be too easy, the precursor alone first goes on depositing at 275 °C in rev-vdW-DF2. Only bare C atoms and chains become graphite, so any other fragments can jam the face, and delay that by over 100 K."}, {"member": "Ru(CH2CHCH2)2(cod)", "note": "None up to 923 K in rev-vdW-DF2, r²SCAN+rVV10, optB88-vdW and RPBE. The precursor's carbon has no sink in the model's main runs, so any that stays shuts the face, and limits the growth by assumption. A lack of deposition by the precursor alone, or a window's upper end, is therefore no sign that it's stable. In the other limit, if its carbon can also become graphite with no barrier, which may be too easy, the precursor alone first goes on depositing at 350 °C in rev-vdW-DF2. Only bare C atoms and chains become graphite, so any other fragments can jam the face, and delay that by over 100 K."}, {"member": "Ru(CH2CHCHCH2)(CO)3", "note": "None up to 923 K in rev-vdW-DF2, r²SCAN+rVV10, optB88-vdW and RPBE. As the precursor lands, a ligand already lets go of much of its hold on the metal, so its binding includes that, and its first barriers aren't those of the whole molecule. Whether a search finds such a form is partly chance, and can make similar precursors' binding differ by over 2 eV. The precursor's carbon has no sink in the model's main runs, so any that stays shuts the face, and limits the growth by assumption. A lack of deposition by the precursor alone, or a window's upper end, is therefore no sign that it's stable. In the other limit, if its carbon can also become graphite with no barrier, which may be too easy, the precursor alone first goes on depositing at 250 °C in rev-vdW-DF2. Only bare C atoms and chains become graphite, so any other fragments can jam the face, and delay that by over 100 K."}, {"member": "Ru(CH2CHCHCH2)(PhEt)", "note": "None up to 923 K in rev-vdW-DF2, r²SCAN+rVV10, optB88-vdW and RPBE. As the precursor lands, a ligand already lets go of much of its hold on the metal, so its binding includes that, and its first barriers aren't those of the whole molecule. Whether a search finds such a form is partly chance, and can make similar precursors' binding differ by over 2 eV. The precursor's carbon has no sink in the model's main runs, so any that stays shuts the face, and limits the growth by assumption. A lack of deposition by the precursor alone, or a window's upper end, is therefore no sign that it's stable. In the other limit, if its carbon can also become graphite with no barrier, which may be too easy, the precursor alone first goes on depositing at 200 °C in rev-vdW-DF2. Only bare C atoms and chains become graphite, so any other fragments can jam the face, and delay that by over 100 K."}, {"member": "Ru(CH3)Cp(CO)2", "note": "None up to 923 K in rev-vdW-DF2, r²SCAN+rVV10, optB88-vdW and RPBE. The precursor's carbon has no sink in the model's main runs, so any that stays shuts the face, and limits the growth by assumption. A lack of deposition by the precursor alone, or a window's upper end, is therefore no sign that it's stable. In the other limit, if its carbon can also become graphite with no barrier, which may be too easy, the precursor alone first goes on depositing at 400 °C in rev-vdW-DF2. Only bare C atoms and chains become graphite, so any other fragments can jam the face, and delay that by over 100 K."}, {"member": "Ru(CO)5", "note": "Perhaps lower in optB88-vdW and RPBE. The precursor's carbon has no sink in the model's main runs, so any that stays shuts the face, and limits the growth by assumption. A lack of deposition by the precursor alone, or a window's upper end, is therefore no sign that it's stable. In the other limit, if its carbon can also become graphite with no barrier, which may be too easy, the precursor alone first goes on depositing at 75 °C in rev-vdW-DF2. Only bare C atoms and chains become graphite, so any other fragments can jam the face, and delay that by over 100 K. At 200 to 225 °C in optB88-vdW the cycles don't settle, but swing, and their mean is given. Such swings need the model's uniform layer, and may not be real.", "rev-vdW-DF2": 348.0}, {"member": "Ru(EtCp)(dmpd)", "note": "None up to 923 K in rev-vdW-DF2, r²SCAN+rVV10, optB88-vdW and RPBE. The precursor's carbon has no sink in the model's main runs, so any that stays shuts the face, and limits the growth by assumption. A lack of deposition by the precursor alone, or a window's upper end, is therefore no sign that it's stable. In the other limit, if its carbon can also become graphite with no barrier, which may be too easy, the precursor alone first goes on depositing at 250 °C in rev-vdW-DF2. Only bare C atoms and chains become graphite, so any other fragments can jam the face, and delay that by over 100 K."}, {"member": "Ru(EtCp)2", "note": "None up to 923 K in rev-vdW-DF2, r²SCAN+rVV10, optB88-vdW and RPBE. The precursor's carbon has no sink in the model's main runs, so any that stays shuts the face, and limits the growth by assumption. A lack of deposition by the precursor alone, or a window's upper end, is therefore no sign that it's stable. In the other limit, if its carbon can also become graphite with no barrier, which may be too easy, the precursor alone first goes on depositing at 250 °C in rev-vdW-DF2. Only bare C atoms and chains become graphite, so any other fragments can jam the face, and delay that by over 100 K."}, {"member": "Ru(Me-amd)2(CO)2", "note": "None up to 923 K in rev-vdW-DF2, r²SCAN+rVV10, optB88-vdW and RPBE. As the precursor lands, a ligand already lets go of much of its hold on the metal, so its binding includes that, and its first barriers aren't those of the whole molecule. Whether a search finds such a form is partly chance, and can make similar precursors' binding differ by over 2 eV. The precursor's carbon has no sink in the model's main runs, so any that stays shuts the face, and limits the growth by assumption. A lack of deposition by the precursor alone, or a window's upper end, is therefore no sign that it's stable. In the other limit, if its carbon can also become graphite with no barrier, which may be too easy, the precursor alone first goes on depositing at 175 °C in rev-vdW-DF2. Only bare C atoms and chains become graphite, so any other fragments can jam the face, and delay that by over 100 K."}, {"member": "Ru(MeCp)2", "note": "None up to 923 K in rev-vdW-DF2, r²SCAN+rVV10, optB88-vdW and RPBE. The precursor's carbon has no sink in the model's main runs, so any that stays shuts the face, and limits the growth by assumption. A lack of deposition by the precursor alone, or a window's upper end, is therefore no sign that it's stable. In the other limit, if its carbon can also become graphite with no barrier, which may be too easy, the precursor alone first goes on depositing at 375 °C in rev-vdW-DF2. Only bare C atoms and chains become graphite, so any other fragments can jam the face, and delay that by over 100 K."}, {"member": "Ru(PF3)5", "note": "None up to 923 K in rev-vdW-DF2, r²SCAN+rVV10, optB88-vdW and RPBE."}, {"member": "Ru(PhEt)(chd)", "note": "None up to 923 K in rev-vdW-DF2, r²SCAN+rVV10, optB88-vdW and RPBE. The precursor's carbon has no sink in the model's main runs, so any that stays shuts the face, and limits the growth by assumption. A lack of deposition by the precursor alone, or a window's upper end, is therefore no sign that it's stable. In the other limit, if its carbon can also become graphite with no barrier, which may be too easy, the precursor alone first goes on depositing at 225 °C in rev-vdW-DF2. Only bare C atoms and chains become graphite, so any other fragments can jam the face, and delay that by over 100 K."}, {"member": "Ru(acac)2(CO)2", "note": "None up to 923 K in rev-vdW-DF2, r²SCAN+rVV10, optB88-vdW and RPBE. The precursor's carbon has no sink in the model's main runs, so any that stays shuts the face, and limits the growth by assumption. A lack of deposition by the precursor alone, or a window's upper end, is therefore no sign that it's stable. In the other limit, if its carbon can also become graphite with no barrier, which may be too easy, the precursor alone first goes on depositing at 175 °C in rev-vdW-DF2. Only bare C atoms and chains become graphite, so any other fragments can jam the face, and delay that by over 100 K."}, {"member": "Ru(acac)3", "note": "None up to 923 K in rev-vdW-DF2, r²SCAN+rVV10, optB88-vdW and RPBE. The precursor's carbon has no sink in the model's main runs, so any that stays shuts the face, and limits the growth by assumption. A lack of deposition by the precursor alone, or a window's upper end, is therefore no sign that it's stable. In the other limit, if its carbon can also become graphite with no barrier, which may be too easy, the precursor alone first goes on depositing at 175 °C in rev-vdW-DF2. Only bare C atoms and chains become graphite, so any other fragments can jam the face, and delay that by over 100 K."}, {"member": "Ru(chd)(CO)3", "note": "None up to 923 K in rev-vdW-DF2, r²SCAN+rVV10, optB88-vdW and RPBE. How much of it would form wasn't calculated. The precursor's carbon has no sink in the model's main runs, so any that stays shuts the face, and limits the growth by assumption. A lack of deposition by the precursor alone, or a window's upper end, is therefore no sign that it's stable. In the other limit, if its carbon can also become graphite with no barrier, which may be too easy, the precursor alone first goes on depositing at 100 °C in rev-vdW-DF2. Only bare C atoms and chains become graphite, so any other fragments can jam the face, and delay that by over 100 K. "}, {"member": "Ru(cod)(CO)3", "note": "None up to 923 K in rev-vdW-DF2, r²SCAN+rVV10, optB88-vdW and RPBE. The precursor's carbon has no sink in the model's main runs, so any that stays shuts the face, and limits the growth by assumption. A lack of deposition by the precursor alone, or a window's upper end, is therefore no sign that it's stable. In the other limit, if its carbon can also become graphite with no barrier, which may be too easy, the precursor alone first goes on depositing at 325 °C in rev-vdW-DF2. Only bare C atoms and chains become graphite, so any other fragments can jam the face, and delay that by over 100 K."}, {"member": "Ru(cymene)(chd)", "note": "None up to 923 K in rev-vdW-DF2, r²SCAN+rVV10, optB88-vdW and RPBE. The precursor's carbon has no sink in the model's main runs, so any that stays shuts the face, and limits the growth by assumption. A lack of deposition by the precursor alone, or a window's upper end, is therefore no sign that it's stable. In the other limit, if its carbon can also become graphite with no barrier, which may be too easy, the precursor alone first goes on depositing at 250 °C in rev-vdW-DF2. Only bare C atoms and chains become graphite, so any other fragments can jam the face, and delay that by over 100 K."}, {"member": "Ru(cymene)(tmm)", "note": "None up to 923 K in rev-vdW-DF2, r²SCAN+rVV10, optB88-vdW and RPBE. The precursor's carbon has no sink in the model's main runs, so any that stays shuts the face, and limits the growth by assumption. A lack of deposition by the precursor alone, or a window's upper end, is therefore no sign that it's stable. In the other limit, if its carbon can also become graphite with no barrier, which may be too easy, the precursor alone first goes on depositing at 250 °C in rev-vdW-DF2. Only bare C atoms and chains become graphite, so any other fragments can jam the face, and delay that by over 100 K."}, {"member": "Ru(dmbd)(CO)3", "note": "None up to 923 K in rev-vdW-DF2, r²SCAN+rVV10, optB88-vdW and RPBE. The precursor's carbon has no sink in the model's main runs, so any that stays shuts the face, and limits the growth by assumption. A lack of deposition by the precursor alone, or a window's upper end, is therefore no sign that it's stable. In the other limit, if its carbon can also become graphite with no barrier, which may be too easy, the precursor alone first goes on depositing at 275 °C in rev-vdW-DF2. Only bare C atoms and chains become graphite, so any other fragments can jam the face, and delay that by over 100 K."}, {"member": "Ru(dmpd)2", "note": "None up to 923 K in rev-vdW-DF2, r²SCAN+rVV10, optB88-vdW and RPBE. The precursor's carbon has no sink in the model's main runs, so any that stays shuts the face, and limits the growth by assumption. A lack of deposition by the precursor alone, or a window's upper end, is therefore no sign that it's stable. In the other limit, if its carbon can also become graphite with no barrier, which may be too easy, the precursor alone first goes on depositing at 200 °C in rev-vdW-DF2. Only bare C atoms and chains become graphite, so any other fragments can jam the face, and delay that by over 100 K."}, {"member": "Ru(hfac)2(CO)2", "note": "None up to 923 K in rev-vdW-DF2, r²SCAN+rVV10, optB88-vdW and RPBE. The precursor's carbon has no sink in the model's main runs, so any that stays shuts the face, and limits the growth by assumption. A lack of deposition by the precursor alone, or a window's upper end, is therefore no sign that it's stable. In the other limit, if its carbon can also become graphite with no barrier, which may be too easy, the precursor alone still stops up to 650 °C in rev-vdW-DF2. Other residues, or fragments that don't reach bare C, can still shut the face, so that is no sign of stability either."}, {"member": "Ru(tmm)(CO)3", "note": "None up to 923 K in rev-vdW-DF2, r²SCAN+rVV10, optB88-vdW and RPBE. The cycles already deposit from 573 K in optB88-vdW (solid C), and only the favouring of that solid keeps this from counting. How much of it would form wasn't calculated. The precursor's carbon has no sink in the model's main runs, so any that stays shuts the face, and limits the growth by assumption. A lack of deposition by the precursor alone, or a window's upper end, is therefore no sign that it's stable. In the other limit, if its carbon can also become graphite with no barrier, which may be too easy, the precursor alone first goes on depositing at 300 °C in rev-vdW-DF2. Only bare C atoms and chains become graphite, so any other fragments can jam the face, and delay that by over 100 K."}, {"member": "Ru3(CO)12", "note": "None up to 923 K in rev-vdW-DF2, r²SCAN+rVV10 and optB88-vdW. Perhaps lower in RPBE. With shared crowding, 348 K. The cycles already deposit from 348 K in rev-vdW-DF2 (solid C), 398 K in r²SCAN+rVV10 (solid C) and 348 K in optB88-vdW (solid C), and only the favouring of that solid keeps this from counting. How much of it would form wasn't calculated. The precursor's carbon has no sink in the model's main runs, so any that stays shuts the face, and limits the growth by assumption. A lack of deposition by the precursor alone, or a window's upper end, is therefore no sign that it's stable. In the other limit, if its carbon can also become graphite with no barrier, which may be too easy, the precursor alone first goes on depositing at 100 °C in rev-vdW-DF2. Only bare C atoms and chains become graphite, so any other fragments can jam the face, and delay that by over 100 K. At 225 °C in optB88-vdW the cycles don't settle, but swing, and their mean is given. Such swings need the model's uniform layer, and may not be real."}, {"member": "RuCl4", "note": "RuCl3 (which is assumed to be as volatile as RuI3) leaves as fast as its vapour pressure in the model allows at 400 to 600 °C in rev-vdW-DF2; 350 to 600 °C in r²SCAN+rVV10; 425 to 650 °C in optB88-vdW. That rate is an upper bound, and the pressure can be several powers of ten off, so any etching, onset or end of growth there is unsure. Each functional takes free RuCl4 at its own lowest spin, with 0 unpaired electrons in rev-vdW-DF2, but 4 in r²SCAN+rVV10. On the face they all began from rev-vdW-DF2's spin, so one that favours another may bind it too weakly, by up to several tenths of an eV.", "rev-vdW-DF2": 498.0, "r²SCAN+rVV10": 548.0, "optB88-vdW": 498.0}, {"member": "RuCp2", "note": "None up to 923 K in rev-vdW-DF2, r²SCAN+rVV10, optB88-vdW and RPBE. The precursor's carbon has no sink in the model's main runs, so any that stays shuts the face, and limits the growth by assumption. A lack of deposition by the precursor alone, or a window's upper end, is therefore no sign that it's stable. In the other limit, if its carbon can also become graphite with no barrier, which may be too easy, the precursor alone first goes on depositing at 375 °C in rev-vdW-DF2. Only bare C atoms and chains become graphite, so any other fragments can jam the face, and delay that by over 100 K."}, {"member": "RuF5", "note": "None up to 923 K in rev-vdW-DF2, r²SCAN+rVV10, optB88-vdW and RPBE. RuF4 (which is assumed to be as volatile as RhF4) leaves as fast as its vapour pressure in the model allows at 150 °C in optB88-vdW. That rate is an upper bound, and the pressure can be several powers of ten off, so any etching, onset or end of growth there is unsure."}, {"member": "RuH2(PF3)4", "note": "None up to 923 K in rev-vdW-DF2, r²SCAN+rVV10, optB88-vdW and RPBE. How much of it would form wasn't calculated."}, {"member": "RuO4", "note": "None up to 923 K in rev-vdW-DF2, r²SCAN+rVV10, optB88-vdW and RPBE. RuO3 leaves as fast as its vapour pressure in the model allows at 425 to 650 °C in rev-vdW-DF2; 625 to 650 °C in r²SCAN+rVV10; 450 to 650 °C in optB88-vdW. That rate is an upper bound, and the pressure can be several powers of ten off, so any etching, onset or end of growth there is unsure. Up to 400 °C the film is etched as RuO3 in only some functionals (375 to 400 °C in RPBE), so that may be their error. At 375 °C that gas's vapour pressure is about 1e-7 Pa in rev-vdW-DF2, 1e-12 Pa in r²SCAN+rVV10, 1e-7 Pa in optB88-vdW and 1e4 Pa in RPBE."}, {"member": "RuOF4", "note": "None up to 923 K in RPBE. At 600 °C rev-vdW-DF2 favours solid RuO2 after RuOF4, by 0.22 eV an atom; and C after (CH3)3CNH2, by 0.96 eV an atom. The model keeps such atoms on top, for another dose to remove, so a real film may be less pure, or that solid. RuF4 (which is assumed to be as volatile as RhF4) leaves as fast as its vapour pressure in the model allows at 100 °C in rev-vdW-DF2; 150 to 175 °C in r²SCAN+rVV10. That rate is an upper bound, and the pressure can be several powers of ten off, so any etching, onset or end of growth there is unsure. Up to 400 °C the film is etched as RuOF3 (which is assumed to be as volatile as MoOF3) in only some functionals (350 to 400 °C in RPBE), so that may be their error.", "rev-vdW-DF2": 873.0, "r²SCAN+rVV10": 898.0, "optB88-vdW": 848.0}, {"member": "[RuCl2(CO)3]2", "note": "The precursor's carbon has no sink in the model's main runs, so any that stays shuts the face, and limits the growth by assumption. A lack of deposition by the precursor alone, or a window's upper end, is therefore no sign that it's stable. In the other limit, if its carbon can also become graphite with no barrier, which may be too easy, the precursor alone first goes on depositing at 300 °C in rev-vdW-DF2. Only bare C atoms and chains become graphite, so any other fragments can jam the face, and delay that by over 100 K. RuCl3 (which is assumed to be as volatile as RuI3) leaves as fast as its vapour pressure in the model allows at 425 to 475 °C in rev-vdW-DF2; 375 to 550 °C in r²SCAN+rVV10; 425 to 525 °C in optB88-vdW. That rate is an upper bound, and the pressure can be several powers of ten off, so any etching, onset or end of growth there is unsure.", "rev-vdW-DF2": 573.0, "r²SCAN+rVV10": 623.0, "optB88-vdW": 573.0}]}, {"quantity": "the lowest temperature at which the precursor by itself goes on depositing its metal, or a carbide, nitride, oxide or phosphide of it, in K", "methods_and_checks": ["Our own mean-field simulations of thermal ALD on one face of the film, every 25 °C from 50 to 650 °C, with rate constants from plane-wave DFT: rev-vdW-DF2's structures and vibrations, and each functional's single points. Doses are 10 Pa of the precursor for 2 s and 100 Pa of each co-reactant for 10 s. optB88-vdW is close kin to rev-vdW-DF2, and RPBE has no dispersion, which can give a molecule a false barrier to landing. The model has only the film's own surface and buries free carbon only where a quantity says so, so it can miss the decomposition that ends a real window. It assumes that by-products never return, so that an uphill cycle can run, that a dose of Si or B limits itself, and that just one layer of a compound film can react in a cycle, and mixes freely. It also assumes that H and a co-reactant's own species don't crowd the precursor's, though in DFT's layers they do. Many windows rest on that, so a note gives rev-vdW-DF2's value with shared crowding where it differs. Each cycle has its own list of steps, whose choice can change a carbon-bearing precursor's growth hundreds of times, and decide whether there is any. A full layer can jam, since a step's products need their whole size in it, which can give a false lack of growth. Growth can be very sensitive to those sizes: making one residue 7% smaller cut one cycle's a hundredfold, and giving fragments that differ only in H their own sizes, in place of one, moved some onsets by over 200 K, in several functionals alike. Growth counts as the film's where it's near its composition, the precursor doesn't go on depositing with its residues, and no one foreign solid stays favoured, with over one atom a nm² of its foreign elements on the face, through all the doses (in unlimited growth, the precursor's) of the last cycle, or of most of the last ones where they swing. One usually is after some dose, so a real film may be impure. Growth doesn't count as self-limited where a longer dose of the precursor, or of a co-reactant with Al or Zn, was found to raise the deposit steeply, to several layers. All four functionals put every checked deposition from a halide, a carbonyl or RuO4 too far uphill, by about half of its enthalpy's mean size, so a lack of growth, or etching, may be false even where they agree. This model missed our pass mark against published processes (70% of each outcome right, and temperatures within 50 K, better than guessing their median and 75% in order). So did an earlier version, whose cases guided its changes. It ran at its own doses, on flat faces, and is fitted to no case, but wasn't built blind to any. Growth counted, self-limited or not, at any temperature that the paper tried, unless one foreign solid stayed favoured. The figures are rev-vdW-DF2's. Its new cases are too few for a pass. Of 6 processes that grew the metal, it grew it in 3, but all of those are just old cases with one more dose. In 6 that grew an oxide or a nitride, it grew no metal, but nothing else either. For 7 precursors, its temperatures of decomposition were a mean 219 K from the published ones (42% of the absolute temperature; +162 K with its sign), or 120 K (23%; +40 K) if their carbon can become graphite, against 85 K for guessing their median. Many of the published ones are only upper bounds, and one is disputed. On the old cases, which are no test of the changes, it grew the metal in 19 of the 24 that did (RPBE in 4, and rev-vdW-DF2 in 2 if every adsorbate crowds every other), and wrongly in 3 of the 11 that didn't. It was off by 78 K (16%; +58 K) in 18 lowest reported temperatures of growth, against 47 K for guessing, and by 267 K (50%; +255 K) in 8 of decomposition, or 126 K (24%; +37 K) with graphite, against 86 K. Temperatures outside 50 to 650 °C count as those ends, and without graphite 9 of the 15 precursors didn't decompose below 650 °C. Most of the processes that grew the metal burn the ligands of Ru, Rh or Ir, and none confirms the model's growth from a chloride, or of a silicide or an aluminide. The model also missed our pass mark on published processes for Co, Cu, Ni, Pt, W and four nitrides, with no silicide or aluminide among them. They were listed beforehand, but the model was then changed after runs on closely related cycles, and a few weren't calculated. In rev-vdW-DF2 it grew the metal in 13 of 15 that did (7 if every adsorbate crowds every other, and 4 in RPBE), though two of those were only a Cu precursor's own decomposition. The count stayed at 13 until more of nitrogen's steps were added, which made it 14, but that came after these results had been seen, so the gain is no test. It grew the metal in just 2 of 12 more that had been set aside as poorer tests. It grew a conducting nitride in 2 of 10 that did, and only from 450 °C. Of 28 that gave an oxide, another nitride or nothing, it wrongly grew the conductor in 11 (4 with that crowding), and nothing in 14. With O₂ or O₃ as the only co-reactant, all 12 processes of Co, Cu, Ni and W really gave oxides, but it gave the metal in 7. It was off by a mean 122 K (23% of the absolute temperature; +89 K with its sign) in 11 lowest reported temperatures of growth, most of all on the nitrides, against 79 K for guessing their median. In 11 temperatures of decomposition, many only bounds and none on Cu or Ni, it was off by 264 K (51%; +264 K), or 135 K (26%; +84 K) with graphite, against 66 K. Those figures count as 650 °C the 2 that didn't grow below that, and the 7 that didn't decompose (1 with graphite)."], "members": [{"member": "Ru(C2H5)Cp(CO)2", "note": "No temperature can be given in rev-vdW-DF2, r²SCAN+rVV10, optB88-vdW and RPBE. The precursor's carbon has no sink in the model's main runs, so any that stays shuts the face, and limits the growth by assumption. A lack of deposition by the precursor alone, or a window's upper end, is therefore no sign that it's stable. In the other limit, if its carbon can also become graphite with no barrier, which may be too easy, the precursor alone first goes on depositing at 375 °C in rev-vdW-DF2. Only bare C atoms and chains become graphite, so any other fragments can jam the face, and delay that by over 100 K."}, {"member": "Ru(C6H6)(chd)", "note": "No temperature can be given in RPBE. Perhaps lower in rev-vdW-DF2, r²SCAN+rVV10 and optB88-vdW. The precursor's carbon has no sink in the model's main runs, so any that stays shuts the face, and limits the growth by assumption. A lack of deposition by the precursor alone, or a window's upper end, is therefore no sign that it's stable. In the other limit, if its carbon can also become graphite with no barrier, which may be too easy, the precursor alone first goes on depositing at 50 °C in rev-vdW-DF2. Only bare C atoms and chains become graphite, so any other fragments can jam the face, and delay that by over 100 K."}, {"member": "Ru(C6H6)(tmm)", "note": "No temperature can be given in rev-vdW-DF2, r²SCAN+rVV10, optB88-vdW and RPBE. The precursor's carbon has no sink in the model's main runs, so any that stays shuts the face, and limits the growth by assumption. A lack of deposition by the precursor alone, or a window's upper end, is therefore no sign that it's stable. In the other limit, if its carbon can also become graphite with no barrier, which may be too easy, the precursor alone first goes on depositing at 275 °C in rev-vdW-DF2. Only bare C atoms and chains become graphite, so any other fragments can jam the face, and delay that by over 100 K."}, {"member": "Ru(CH2CHCH2)2(cod)", "note": "No temperature can be given in rev-vdW-DF2, r²SCAN+rVV10, optB88-vdW and RPBE. The precursor's carbon has no sink in the model's main runs, so any that stays shuts the face, and limits the growth by assumption. A lack of deposition by the precursor alone, or a window's upper end, is therefore no sign that it's stable. In the other limit, if its carbon can also become graphite with no barrier, which may be too easy, the precursor alone first goes on depositing at 350 °C in rev-vdW-DF2. Only bare C atoms and chains become graphite, so any other fragments can jam the face, and delay that by over 100 K."}, {"member": "Ru(CH2CHCHCH2)(CO)3", "note": "No temperature can be given in r²SCAN+rVV10 and RPBE. With shared crowding, 873 K. As the precursor lands, a ligand already lets go of much of its hold on the metal, so its binding includes that, and its first barriers aren't those of the whole molecule. Whether a search finds such a form is partly chance, and can make similar precursors' binding differ by over 2 eV. The precursor's carbon has no sink in the model's main runs, so any that stays shuts the face, and limits the growth by assumption. A lack of deposition by the precursor alone, or a window's upper end, is therefore no sign that it's stable. In the other limit, if its carbon can also become graphite with no barrier, which may be too easy, the precursor alone first goes on depositing at 250 °C in rev-vdW-DF2. Only bare C atoms and chains become graphite, so any other fragments can jam the face, and delay that by over 100 K.", "rev-vdW-DF2": 898.0, "optB88-vdW": 848.0}, {"member": "Ru(CH2CHCHCH2)(PhEt)", "note": "No temperature can be given in rev-vdW-DF2, r²SCAN+rVV10, optB88-vdW and RPBE. As the precursor lands, a ligand already lets go of much of its hold on the metal, so its binding includes that, and its first barriers aren't those of the whole molecule. Whether a search finds such a form is partly chance, and can make similar precursors' binding differ by over 2 eV. The precursor's carbon has no sink in the model's main runs, so any that stays shuts the face, and limits the growth by assumption. A lack of deposition by the precursor alone, or a window's upper end, is therefore no sign that it's stable. In the other limit, if its carbon can also become graphite with no barrier, which may be too easy, the precursor alone first goes on depositing at 200 °C in rev-vdW-DF2. Only bare C atoms and chains become graphite, so any other fragments can jam the face, and delay that by over 100 K."}, {"member": "Ru(CH3)Cp(CO)2", "note": "No temperature can be given in rev-vdW-DF2, r²SCAN+rVV10, optB88-vdW and RPBE. The precursor's carbon has no sink in the model's main runs, so any that stays shuts the face, and limits the growth by assumption. A lack of deposition by the precursor alone, or a window's upper end, is therefore no sign that it's stable. In the other limit, if its carbon can also become graphite with no barrier, which may be too easy, the precursor alone first goes on depositing at 400 °C in rev-vdW-DF2. Only bare C atoms and chains become graphite, so any other fragments can jam the face, and delay that by over 100 K."}, {"member": "Ru(CO)5", "note": "Perhaps lower in optB88-vdW and RPBE. The precursor's carbon has no sink in the model's main runs, so any that stays shuts the face, and limits the growth by assumption. A lack of deposition by the precursor alone, or a window's upper end, is therefore no sign that it's stable. In the other limit, if its carbon can also become graphite with no barrier, which may be too easy, the precursor alone first goes on depositing at 75 °C in rev-vdW-DF2. Only bare C atoms and chains become graphite, so any other fragments can jam the face, and delay that by over 100 K.", "rev-vdW-DF2": 348.0, "r²SCAN+rVV10": 398.0}, {"member": "Ru(EtCp)(dmpd)", "note": "No temperature can be given in rev-vdW-DF2, r²SCAN+rVV10, optB88-vdW and RPBE. The precursor's carbon has no sink in the model's main runs, so any that stays shuts the face, and limits the growth by assumption. A lack of deposition by the precursor alone, or a window's upper end, is therefore no sign that it's stable. In the other limit, if its carbon can also become graphite with no barrier, which may be too easy, the precursor alone first goes on depositing at 250 °C in rev-vdW-DF2. Only bare C atoms and chains become graphite, so any other fragments can jam the face, and delay that by over 100 K."}, {"member": "Ru(EtCp)2", "note": "No temperature can be given in rev-vdW-DF2, r²SCAN+rVV10, optB88-vdW and RPBE. The precursor's carbon has no sink in the model's main runs, so any that stays shuts the face, and limits the growth by assumption. A lack of deposition by the precursor alone, or a window's upper end, is therefore no sign that it's stable. In the other limit, if its carbon can also become graphite with no barrier, which may be too easy, the precursor alone first goes on depositing at 250 °C in rev-vdW-DF2. Only bare C atoms and chains become graphite, so any other fragments can jam the face, and delay that by over 100 K."}, {"member": "Ru(Me-amd)2(CO)2", "note": "No temperature can be given in rev-vdW-DF2, r²SCAN+rVV10, optB88-vdW and RPBE. As the precursor lands, a ligand already lets go of much of its hold on the metal, so its binding includes that, and its first barriers aren't those of the whole molecule. Whether a search finds such a form is partly chance, and can make similar precursors' binding differ by over 2 eV. The precursor's carbon has no sink in the model's main runs, so any that stays shuts the face, and limits the growth by assumption. A lack of deposition by the precursor alone, or a window's upper end, is therefore no sign that it's stable. In the other limit, if its carbon can also become graphite with no barrier, which may be too easy, the precursor alone first goes on depositing at 175 °C in rev-vdW-DF2. Only bare C atoms and chains become graphite, so any other fragments can jam the face, and delay that by over 100 K."}, {"member": "Ru(MeCp)2", "note": "No temperature can be given in rev-vdW-DF2, r²SCAN+rVV10, optB88-vdW and RPBE. The precursor's carbon has no sink in the model's main runs, so any that stays shuts the face, and limits the growth by assumption. A lack of deposition by the precursor alone, or a window's upper end, is therefore no sign that it's stable. In the other limit, if its carbon can also become graphite with no barrier, which may be too easy, the precursor alone first goes on depositing at 375 °C in rev-vdW-DF2. Only bare C atoms and chains become graphite, so any other fragments can jam the face, and delay that by over 100 K."}, {"member": "Ru(PF3)5", "note": "None up to 923 K in rev-vdW-DF2 and RPBE.", "r²SCAN+rVV10": 748.0, "optB88-vdW": 648.0}, {"member": "Ru(PhEt)(chd)", "note": "No temperature can be given in rev-vdW-DF2, r²SCAN+rVV10 and RPBE. The precursor's carbon has no sink in the model's main runs, so any that stays shuts the face, and limits the growth by assumption. A lack of deposition by the precursor alone, or a window's upper end, is therefore no sign that it's stable. In the other limit, if its carbon can also become graphite with no barrier, which may be too easy, the precursor alone first goes on depositing at 225 °C in rev-vdW-DF2. Only bare C atoms and chains become graphite, so any other fragments can jam the face, and delay that by over 100 K.", "optB88-vdW": 773.0}, {"member": "Ru(acac)2(CO)2", "note": "No temperature can be given in rev-vdW-DF2, r²SCAN+rVV10, optB88-vdW and RPBE. The precursor's carbon has no sink in the model's main runs, so any that stays shuts the face, and limits the growth by assumption. A lack of deposition by the precursor alone, or a window's upper end, is therefore no sign that it's stable. In the other limit, if its carbon can also become graphite with no barrier, which may be too easy, the precursor alone first goes on depositing at 175 °C in rev-vdW-DF2. Only bare C atoms and chains become graphite, so any other fragments can jam the face, and delay that by over 100 K."}, {"member": "Ru(acac)3", "note": "No temperature can be given in rev-vdW-DF2, r²SCAN+rVV10, optB88-vdW and RPBE. The precursor's carbon has no sink in the model's main runs, so any that stays shuts the face, and limits the growth by assumption. A lack of deposition by the precursor alone, or a window's upper end, is therefore no sign that it's stable. In the other limit, if its carbon can also become graphite with no barrier, which may be too easy, the precursor alone first goes on depositing at 175 °C in rev-vdW-DF2. Only bare C atoms and chains become graphite, so any other fragments can jam the face, and delay that by over 100 K."}, {"member": "Ru(chd)(CO)3", "note": "The precursor's carbon has no sink in the model's main runs, so any that stays shuts the face, and limits the growth by assumption. A lack of deposition by the precursor alone, or a window's upper end, is therefore no sign that it's stable. In the other limit, if its carbon can also become graphite with no barrier, which may be too easy, the precursor alone first goes on depositing at 100 °C in rev-vdW-DF2. Only bare C atoms and chains become graphite, so any other fragments can jam the face, and delay that by over 100 K.", "optB88-vdW": 348.0}, {"member": "Ru(cod)(CO)3", "note": "No temperature can be given in rev-vdW-DF2, r²SCAN+rVV10 and RPBE. The precursor's carbon has no sink in the model's main runs, so any that stays shuts the face, and limits the growth by assumption. A lack of deposition by the precursor alone, or a window's upper end, is therefore no sign that it's stable. In the other limit, if its carbon can also become graphite with no barrier, which may be too easy, the precursor alone first goes on depositing at 325 °C in rev-vdW-DF2. Only bare C atoms and chains become graphite, so any other fragments can jam the face, and delay that by over 100 K.", "optB88-vdW": 923.0}, {"member": "Ru(cymene)(chd)", "note": "No temperature can be given in rev-vdW-DF2, r²SCAN+rVV10, optB88-vdW and RPBE. The precursor's carbon has no sink in the model's main runs, so any that stays shuts the face, and limits the growth by assumption. A lack of deposition by the precursor alone, or a window's upper end, is therefore no sign that it's stable. In the other limit, if its carbon can also become graphite with no barrier, which may be too easy, the precursor alone first goes on depositing at 250 °C in rev-vdW-DF2. Only bare C atoms and chains become graphite, so any other fragments can jam the face, and delay that by over 100 K."}, {"member": "Ru(cymene)(tmm)", "note": "No temperature can be given in rev-vdW-DF2, r²SCAN+rVV10, optB88-vdW and RPBE. The precursor's carbon has no sink in the model's main runs, so any that stays shuts the face, and limits the growth by assumption. A lack of deposition by the precursor alone, or a window's upper end, is therefore no sign that it's stable. In the other limit, if its carbon can also become graphite with no barrier, which may be too easy, the precursor alone first goes on depositing at 250 °C in rev-vdW-DF2. Only bare C atoms and chains become graphite, so any other fragments can jam the face, and delay that by over 100 K."}, {"member": "Ru(dmbd)(CO)3", "note": "No temperature can be given in RPBE. With shared crowding, 673 K. The precursor's carbon has no sink in the model's main runs, so any that stays shuts the face, and limits the growth by assumption. A lack of deposition by the precursor alone, or a window's upper end, is therefore no sign that it's stable. In the other limit, if its carbon can also become graphite with no barrier, which may be too easy, the precursor alone first goes on depositing at 275 °C in rev-vdW-DF2. Only bare C atoms and chains become graphite, so any other fragments can jam the face, and delay that by over 100 K.", "rev-vdW-DF2": 698.0, "r²SCAN+rVV10": 723.0, "optB88-vdW": 673.0}, {"member": "Ru(dmpd)2", "note": "No temperature can be given in rev-vdW-DF2, r²SCAN+rVV10, optB88-vdW and RPBE. The precursor's carbon has no sink in the model's main runs, so any that stays shuts the face, and limits the growth by assumption. A lack of deposition by the precursor alone, or a window's upper end, is therefore no sign that it's stable. In the other limit, if its carbon can also become graphite with no barrier, which may be too easy, the precursor alone first goes on depositing at 200 °C in rev-vdW-DF2. Only bare C atoms and chains become graphite, so any other fragments can jam the face, and delay that by over 100 K."}, {"member": "Ru(hfac)2(CO)2", "note": "No temperature can be given in rev-vdW-DF2, r²SCAN+rVV10, optB88-vdW and RPBE. The precursor's carbon has no sink in the model's main runs, so any that stays shuts the face, and limits the growth by assumption. A lack of deposition by the precursor alone, or a window's upper end, is therefore no sign that it's stable. In the other limit, if its carbon can also become graphite with no barrier, which may be too easy, the precursor alone still stops up to 650 °C in rev-vdW-DF2. Other residues, or fragments that don't reach bare C, can still shut the face, so that is no sign of stability either."}, {"member": "Ru(tmm)(CO)3", "note": "No temperature can be given in RPBE. With shared crowding, 598 K. The precursor's carbon has no sink in the model's main runs, so any that stays shuts the face, and limits the growth by assumption. A lack of deposition by the precursor alone, or a window's upper end, is therefore no sign that it's stable. In the other limit, if its carbon can also become graphite with no barrier, which may be too easy, the precursor alone first goes on depositing at 300 °C in rev-vdW-DF2. Only bare C atoms and chains become graphite, so any other fragments can jam the face, and delay that by over 100 K.", "rev-vdW-DF2": 623.0, "r²SCAN+rVV10": 648.0, "optB88-vdW": 598.0}, {"member": "Ru3(CO)12", "note": "Perhaps lower in RPBE. The precursor's carbon has no sink in the model's main runs, so any that stays shuts the face, and limits the growth by assumption. A lack of deposition by the precursor alone, or a window's upper end, is therefore no sign that it's stable. In the other limit, if its carbon can also become graphite with no barrier, which may be too easy, the precursor alone first goes on depositing at 100 °C in rev-vdW-DF2. Only bare C atoms and chains become graphite, so any other fragments can jam the face, and delay that by over 100 K.", "r²SCAN+rVV10": 398.0, "optB88-vdW": 348.0}, {"member": "RuCl4", "note": "RuCl3 (which is assumed to be as volatile as RuI3) leaves as fast as its vapour pressure in the model allows at 400 to 575 °C in rev-vdW-DF2; 350 to 600 °C in r²SCAN+rVV10; 425 to 625 °C in optB88-vdW. That rate is an upper bound, and the pressure can be several powers of ten off, so any etching, onset or end of growth there is unsure. Each functional takes free RuCl4 at its own lowest spin, with 0 unpaired electrons in rev-vdW-DF2, but 4 in r²SCAN+rVV10. On the face they all began from rev-vdW-DF2's spin, so one that favours another may bind it too weakly, by up to several tenths of an eV.", "rev-vdW-DF2": 498.0, "r²SCAN+rVV10": 573.0, "optB88-vdW": 498.0, "RPBE": 698.0}, {"member": "RuCp2", "note": "No temperature can be given in rev-vdW-DF2, r²SCAN+rVV10, optB88-vdW and RPBE. The precursor's carbon has no sink in the model's main runs, so any that stays shuts the face, and limits the growth by assumption. A lack of deposition by the precursor alone, or a window's upper end, is therefore no sign that it's stable. In the other limit, if its carbon can also become graphite with no barrier, which may be too easy, the precursor alone first goes on depositing at 375 °C in rev-vdW-DF2. Only bare C atoms and chains become graphite, so any other fragments can jam the face, and delay that by over 100 K."}, {"member": "RuF5", "note": "None up to 923 K in rev-vdW-DF2, r²SCAN+rVV10, optB88-vdW and RPBE. RuF4 (which is assumed to be as volatile as RhF4) leaves as fast as its vapour pressure in the model allows at 150 °C in optB88-vdW. That rate is an upper bound, and the pressure can be several powers of ten off, so any etching, onset or end of growth there is unsure."}, {"member": "RuH2(PF3)4", "note": "None up to 923 K in RPBE. Perhaps lower in rev-vdW-DF2, r²SCAN+rVV10 and optB88-vdW."}, {"member": "RuO4", "note": "None up to 923 K in rev-vdW-DF2 and RPBE. RuO3 leaves as fast as its vapour pressure in the model allows at 425 to 650 °C in rev-vdW-DF2; 625 to 650 °C in r²SCAN+rVV10; 450 to 650 °C in optB88-vdW. That rate is an upper bound, and the pressure can be several powers of ten off, so any etching, onset or end of growth there is unsure.", "r²SCAN+rVV10": 823.0, "optB88-vdW": 898.0}, {"member": "RuOF4", "note": "None up to 923 K in rev-vdW-DF2, r²SCAN+rVV10, optB88-vdW and RPBE. RuF4 (which is assumed to be as volatile as RhF4) leaves as fast as its vapour pressure in the model allows at 100 °C in rev-vdW-DF2; 175 °C in r²SCAN+rVV10. That rate is an upper bound, and the pressure can be several powers of ten off, so any etching, onset or end of growth there is unsure."}, {"member": "[RuCl2(CO)3]2", "note": "The precursor's carbon has no sink in the model's main runs, so any that stays shuts the face, and limits the growth by assumption. A lack of deposition by the precursor alone, or a window's upper end, is therefore no sign that it's stable. In the other limit, if its carbon can also become graphite with no barrier, which may be too easy, the precursor alone first goes on depositing at 300 °C in rev-vdW-DF2. Only bare C atoms and chains become graphite, so any other fragments can jam the face, and delay that by over 100 K. RuCl3 (which is assumed to be as volatile as RuI3) leaves as fast as its vapour pressure in the model allows at 425 to 475 °C in rev-vdW-DF2; 375 to 550 °C in r²SCAN+rVV10; 425 to 525 °C in optB88-vdW. That rate is an upper bound, and the pressure can be several powers of ten off, so any etching, onset or end of growth there is unsure.", "rev-vdW-DF2": 573.0, "r²SCAN+rVV10": 623.0, "optB88-vdW": 598.0, "RPBE": 623.0}]}, {"quantity": "the lowest temperature at which one dose of the precursor by itself leaves a C atom a nm² in broken ligands, in K", "methods_and_checks": ["Our own mean-field simulations of thermal ALD on one face of the film, every 25 °C from 50 to 650 °C, with rate constants from plane-wave DFT: rev-vdW-DF2's structures and vibrations, and each functional's single points. Doses are 10 Pa of the precursor for 2 s and 100 Pa of each co-reactant for 10 s. optB88-vdW is close kin to rev-vdW-DF2, and RPBE has no dispersion, which can give a molecule a false barrier to landing. The model has only the film's own surface and buries free carbon only where a quantity says so, so it can miss the decomposition that ends a real window. It assumes that by-products never return, so that an uphill cycle can run, that a dose of Si or B limits itself, and that just one layer of a compound film can react in a cycle, and mixes freely. It also assumes that H and a co-reactant's own species don't crowd the precursor's, though in DFT's layers they do. Many windows rest on that, so a note gives rev-vdW-DF2's value with shared crowding where it differs. Each cycle has its own list of steps, whose choice can change a carbon-bearing precursor's growth hundreds of times, and decide whether there is any. A full layer can jam, since a step's products need their whole size in it, which can give a false lack of growth. Growth can be very sensitive to those sizes: making one residue 7% smaller cut one cycle's a hundredfold, and giving fragments that differ only in H their own sizes, in place of one, moved some onsets by over 200 K, in several functionals alike. Growth counts as the film's where it's near its composition, the precursor doesn't go on depositing with its residues, and no one foreign solid stays favoured, with over one atom a nm² of its foreign elements on the face, through all the doses (in unlimited growth, the precursor's) of the last cycle, or of most of the last ones where they swing. One usually is after some dose, so a real film may be impure. Growth doesn't count as self-limited where a longer dose of the precursor, or of a co-reactant with Al or Zn, was found to raise the deposit steeply, to several layers. All four functionals put every checked deposition from a halide, a carbonyl or RuO4 too far uphill, by about half of its enthalpy's mean size, so a lack of growth, or etching, may be false even where they agree. This model missed our pass mark against published processes (70% of each outcome right, and temperatures within 50 K, better than guessing their median and 75% in order). So did an earlier version, whose cases guided its changes. It ran at its own doses, on flat faces, and is fitted to no case, but wasn't built blind to any. Growth counted, self-limited or not, at any temperature that the paper tried, unless one foreign solid stayed favoured. The figures are rev-vdW-DF2's. Its new cases are too few for a pass. Of 6 processes that grew the metal, it grew it in 3, but all of those are just old cases with one more dose. In 6 that grew an oxide or a nitride, it grew no metal, but nothing else either. For 7 precursors, its temperatures of decomposition were a mean 219 K from the published ones (42% of the absolute temperature; +162 K with its sign), or 120 K (23%; +40 K) if their carbon can become graphite, against 85 K for guessing their median. Many of the published ones are only upper bounds, and one is disputed. On the old cases, which are no test of the changes, it grew the metal in 19 of the 24 that did (RPBE in 4, and rev-vdW-DF2 in 2 if every adsorbate crowds every other), and wrongly in 3 of the 11 that didn't. It was off by 78 K (16%; +58 K) in 18 lowest reported temperatures of growth, against 47 K for guessing, and by 267 K (50%; +255 K) in 8 of decomposition, or 126 K (24%; +37 K) with graphite, against 86 K. Temperatures outside 50 to 650 °C count as those ends, and without graphite 9 of the 15 precursors didn't decompose below 650 °C. Most of the processes that grew the metal burn the ligands of Ru, Rh or Ir, and none confirms the model's growth from a chloride, or of a silicide or an aluminide. The model also missed our pass mark on published processes for Co, Cu, Ni, Pt, W and four nitrides, with no silicide or aluminide among them. They were listed beforehand, but the model was then changed after runs on closely related cycles, and a few weren't calculated. In rev-vdW-DF2 it grew the metal in 13 of 15 that did (7 if every adsorbate crowds every other, and 4 in RPBE), though two of those were only a Cu precursor's own decomposition. The count stayed at 13 until more of nitrogen's steps were added, which made it 14, but that came after these results had been seen, so the gain is no test. It grew the metal in just 2 of 12 more that had been set aside as poorer tests. It grew a conducting nitride in 2 of 10 that did, and only from 450 °C. Of 28 that gave an oxide, another nitride or nothing, it wrongly grew the conductor in 11 (4 with that crowding), and nothing in 14. With O₂ or O₃ as the only co-reactant, all 12 processes of Co, Cu, Ni and W really gave oxides, but it gave the metal in 7. It was off by a mean 122 K (23% of the absolute temperature; +89 K with its sign) in 11 lowest reported temperatures of growth, most of all on the nitrides, against 79 K for guessing their median. In 11 temperatures of decomposition, many only bounds and none on Cu or Ni, it was off by 264 K (51%; +264 K), or 135 K (26%; +84 K) with graphite, against 66 K. Those figures count as 650 °C the 2 that didn't grow below that, and the 7 that didn't decompose (1 with graphite)."], "members": [{"member": "Ru(C2H5)Cp(CO)2", "note": "Perhaps lower in rev-vdW-DF2, r²SCAN+rVV10, optB88-vdW and RPBE. The precursor's carbon has no sink in the model's main runs, so any that stays shuts the face, and limits the growth by assumption. A lack of deposition by the precursor alone, or a window's upper end, is therefore no sign that it's stable. In the other limit, if its carbon can also become graphite with no barrier, which may be too easy, the precursor alone first goes on depositing at 375 °C in rev-vdW-DF2. Only bare C atoms and chains become graphite, so any other fragments can jam the face, and delay that by over 100 K."}, {"member": "Ru(C6H6)(chd)", "note": "None up to 923 K in RPBE. Perhaps lower in rev-vdW-DF2, r²SCAN+rVV10 and optB88-vdW. The precursor's carbon has no sink in the model's main runs, so any that stays shuts the face, and limits the growth by assumption. A lack of deposition by the precursor alone, or a window's upper end, is therefore no sign that it's stable. In the other limit, if its carbon can also become graphite with no barrier, which may be too easy, the precursor alone first goes on depositing at 50 °C in rev-vdW-DF2. Only bare C atoms and chains become graphite, so any other fragments can jam the face, and delay that by over 100 K."}, {"member": "Ru(C6H6)(tmm)", "note": "None up to 923 K in RPBE. Perhaps lower in rev-vdW-DF2, r²SCAN+rVV10 and optB88-vdW. The precursor's carbon has no sink in the model's main runs, so any that stays shuts the face, and limits the growth by assumption. A lack of deposition by the precursor alone, or a window's upper end, is therefore no sign that it's stable. In the other limit, if its carbon can also become graphite with no barrier, which may be too easy, the precursor alone first goes on depositing at 275 °C in rev-vdW-DF2. Only bare C atoms and chains become graphite, so any other fragments can jam the face, and delay that by over 100 K."}, {"member": "Ru(CH2CHCH2)2(cod)", "note": "None up to 923 K in RPBE. Perhaps lower in rev-vdW-DF2, r²SCAN+rVV10 and optB88-vdW. The precursor's carbon has no sink in the model's main runs, so any that stays shuts the face, and limits the growth by assumption. A lack of deposition by the precursor alone, or a window's upper end, is therefore no sign that it's stable. In the other limit, if its carbon can also become graphite with no barrier, which may be too easy, the precursor alone first goes on depositing at 350 °C in rev-vdW-DF2. Only bare C atoms and chains become graphite, so any other fragments can jam the face, and delay that by over 100 K."}, {"member": "Ru(CH2CHCHCH2)(CO)3", "note": "Perhaps lower in rev-vdW-DF2, r²SCAN+rVV10, optB88-vdW and RPBE. As the precursor lands, a ligand already lets go of much of its hold on the metal, so its binding includes that, and its first barriers aren't those of the whole molecule. Whether a search finds such a form is partly chance, and can make similar precursors' binding differ by over 2 eV. The precursor's carbon has no sink in the model's main runs, so any that stays shuts the face, and limits the growth by assumption. A lack of deposition by the precursor alone, or a window's upper end, is therefore no sign that it's stable. In the other limit, if its carbon can also become graphite with no barrier, which may be too easy, the precursor alone first goes on depositing at 250 °C in rev-vdW-DF2. Only bare C atoms and chains become graphite, so any other fragments can jam the face, and delay that by over 100 K."}, {"member": "Ru(CH2CHCHCH2)(PhEt)", "note": "Perhaps lower in rev-vdW-DF2, r²SCAN+rVV10, optB88-vdW and RPBE. As the precursor lands, a ligand already lets go of much of its hold on the metal, so its binding includes that, and its first barriers aren't those of the whole molecule. Whether a search finds such a form is partly chance, and can make similar precursors' binding differ by over 2 eV. The precursor's carbon has no sink in the model's main runs, so any that stays shuts the face, and limits the growth by assumption. A lack of deposition by the precursor alone, or a window's upper end, is therefore no sign that it's stable. In the other limit, if its carbon can also become graphite with no barrier, which may be too easy, the precursor alone first goes on depositing at 200 °C in rev-vdW-DF2. Only bare C atoms and chains become graphite, so any other fragments can jam the face, and delay that by over 100 K."}, {"member": "Ru(CH3)Cp(CO)2", "note": "Perhaps lower in rev-vdW-DF2, r²SCAN+rVV10, optB88-vdW and RPBE. The precursor's carbon has no sink in the model's main runs, so any that stays shuts the face, and limits the growth by assumption. A lack of deposition by the precursor alone, or a window's upper end, is therefore no sign that it's stable. In the other limit, if its carbon can also become graphite with no barrier, which may be too easy, the precursor alone first goes on depositing at 400 °C in rev-vdW-DF2. Only bare C atoms and chains become graphite, so any other fragments can jam the face, and delay that by over 100 K."}, {"member": "Ru(CO)5", "note": "None up to 923 K in RPBE. The precursor's carbon has no sink in the model's main runs, so any that stays shuts the face, and limits the growth by assumption. A lack of deposition by the precursor alone, or a window's upper end, is therefore no sign that it's stable. In the other limit, if its carbon can also become graphite with no barrier, which may be too easy, the precursor alone first goes on depositing at 75 °C in rev-vdW-DF2. Only bare C atoms and chains become graphite, so any other fragments can jam the face, and delay that by over 100 K.", "rev-vdW-DF2": 848.0, "r²SCAN+rVV10": 898.0, "optB88-vdW": 848.0}, {"member": "Ru(EtCp)(dmpd)", "note": "None up to 923 K in RPBE. Perhaps lower in rev-vdW-DF2, r²SCAN+rVV10 and optB88-vdW. The precursor's carbon has no sink in the model's main runs, so any that stays shuts the face, and limits the growth by assumption. A lack of deposition by the precursor alone, or a window's upper end, is therefore no sign that it's stable. In the other limit, if its carbon can also become graphite with no barrier, which may be too easy, the precursor alone first goes on depositing at 250 °C in rev-vdW-DF2. Only bare C atoms and chains become graphite, so any other fragments can jam the face, and delay that by over 100 K."}, {"member": "Ru(EtCp)2", "note": "None up to 923 K in RPBE. Perhaps lower in rev-vdW-DF2, r²SCAN+rVV10 and optB88-vdW. The precursor's carbon has no sink in the model's main runs, so any that stays shuts the face, and limits the growth by assumption. A lack of deposition by the precursor alone, or a window's upper end, is therefore no sign that it's stable. In the other limit, if its carbon can also become graphite with no barrier, which may be too easy, the precursor alone first goes on depositing at 250 °C in rev-vdW-DF2. Only bare C atoms and chains become graphite, so any other fragments can jam the face, and delay that by over 100 K."}, {"member": "Ru(Me-amd)2(CO)2", "note": "Perhaps lower in rev-vdW-DF2, r²SCAN+rVV10, optB88-vdW and RPBE. As the precursor lands, a ligand already lets go of much of its hold on the metal, so its binding includes that, and its first barriers aren't those of the whole molecule. Whether a search finds such a form is partly chance, and can make similar precursors' binding differ by over 2 eV. The precursor's carbon has no sink in the model's main runs, so any that stays shuts the face, and limits the growth by assumption. A lack of deposition by the precursor alone, or a window's upper end, is therefore no sign that it's stable. In the other limit, if its carbon can also become graphite with no barrier, which may be too easy, the precursor alone first goes on depositing at 175 °C in rev-vdW-DF2. Only bare C atoms and chains become graphite, so any other fragments can jam the face, and delay that by over 100 K."}, {"member": "Ru(MeCp)2", "note": "None up to 923 K in RPBE. Perhaps lower in rev-vdW-DF2, r²SCAN+rVV10 and optB88-vdW. The precursor's carbon has no sink in the model's main runs, so any that stays shuts the face, and limits the growth by assumption. A lack of deposition by the precursor alone, or a window's upper end, is therefore no sign that it's stable. In the other limit, if its carbon can also become graphite with no barrier, which may be too easy, the precursor alone first goes on depositing at 375 °C in rev-vdW-DF2. Only bare C atoms and chains become graphite, so any other fragments can jam the face, and delay that by over 100 K."}, {"member": "Ru(PhEt)(chd)", "note": "None up to 923 K in RPBE. Perhaps lower in rev-vdW-DF2, r²SCAN+rVV10 and optB88-vdW. The precursor's carbon has no sink in the model's main runs, so any that stays shuts the face, and limits the growth by assumption. A lack of deposition by the precursor alone, or a window's upper end, is therefore no sign that it's stable. In the other limit, if its carbon can also become graphite with no barrier, which may be too easy, the precursor alone first goes on depositing at 225 °C in rev-vdW-DF2. Only bare C atoms and chains become graphite, so any other fragments can jam the face, and delay that by over 100 K."}, {"member": "Ru(acac)2(CO)2", "note": "None up to 923 K in RPBE. Perhaps lower in rev-vdW-DF2, r²SCAN+rVV10 and optB88-vdW. The precursor's carbon has no sink in the model's main runs, so any that stays shuts the face, and limits the growth by assumption. A lack of deposition by the precursor alone, or a window's upper end, is therefore no sign that it's stable. In the other limit, if its carbon can also become graphite with no barrier, which may be too easy, the precursor alone first goes on depositing at 175 °C in rev-vdW-DF2. Only bare C atoms and chains become graphite, so any other fragments can jam the face, and delay that by over 100 K."}, {"member": "Ru(acac)3", "note": "None up to 923 K in RPBE. Perhaps lower in rev-vdW-DF2, r²SCAN+rVV10 and optB88-vdW. The precursor's carbon has no sink in the model's main runs, so any that stays shuts the face, and limits the growth by assumption. A lack of deposition by the precursor alone, or a window's upper end, is therefore no sign that it's stable. In the other limit, if its carbon can also become graphite with no barrier, which may be too easy, the precursor alone first goes on depositing at 175 °C in rev-vdW-DF2. Only bare C atoms and chains become graphite, so any other fragments can jam the face, and delay that by over 100 K."}, {"member": "Ru(chd)(CO)3", "note": "The precursor's carbon has no sink in the model's main runs, so any that stays shuts the face, and limits the growth by assumption. A lack of deposition by the precursor alone, or a window's upper end, is therefore no sign that it's stable. In the other limit, if its carbon can also become graphite with no barrier, which may be too easy, the precursor alone first goes on depositing at 100 °C in rev-vdW-DF2. Only bare C atoms and chains become graphite, so any other fragments can jam the face, and delay that by over 100 K.", "rev-vdW-DF2": 598.0, "r²SCAN+rVV10": 623.0, "optB88-vdW": 573.0}, {"member": "Ru(cod)(CO)3", "note": "Perhaps lower in rev-vdW-DF2, r²SCAN+rVV10, optB88-vdW and RPBE. The precursor's carbon has no sink in the model's main runs, so any that stays shuts the face, and limits the growth by assumption. A lack of deposition by the precursor alone, or a window's upper end, is therefore no sign that it's stable. In the other limit, if its carbon can also become graphite with no barrier, which may be too easy, the precursor alone first goes on depositing at 325 °C in rev-vdW-DF2. Only bare C atoms and chains become graphite, so any other fragments can jam the face, and delay that by over 100 K."}, {"member": "Ru(cymene)(chd)", "note": "None up to 923 K in RPBE. Perhaps lower in rev-vdW-DF2, r²SCAN+rVV10 and optB88-vdW. The precursor's carbon has no sink in the model's main runs, so any that stays shuts the face, and limits the growth by assumption. A lack of deposition by the precursor alone, or a window's upper end, is therefore no sign that it's stable. In the other limit, if its carbon can also become graphite with no barrier, which may be too easy, the precursor alone first goes on depositing at 250 °C in rev-vdW-DF2. Only bare C atoms and chains become graphite, so any other fragments can jam the face, and delay that by over 100 K."}, {"member": "Ru(cymene)(tmm)", "note": "None up to 923 K in RPBE. Perhaps lower in rev-vdW-DF2, r²SCAN+rVV10 and optB88-vdW. The precursor's carbon has no sink in the model's main runs, so any that stays shuts the face, and limits the growth by assumption. A lack of deposition by the precursor alone, or a window's upper end, is therefore no sign that it's stable. In the other limit, if its carbon can also become graphite with no barrier, which may be too easy, the precursor alone first goes on depositing at 250 °C in rev-vdW-DF2. Only bare C atoms and chains become graphite, so any other fragments can jam the face, and delay that by over 100 K."}, {"member": "Ru(dmbd)(CO)3", "note": "Perhaps lower in rev-vdW-DF2, r²SCAN+rVV10, optB88-vdW and RPBE. The precursor's carbon has no sink in the model's main runs, so any that stays shuts the face, and limits the growth by assumption. A lack of deposition by the precursor alone, or a window's upper end, is therefore no sign that it's stable. In the other limit, if its carbon can also become graphite with no barrier, which may be too easy, the precursor alone first goes on depositing at 275 °C in rev-vdW-DF2. Only bare C atoms and chains become graphite, so any other fragments can jam the face, and delay that by over 100 K."}, {"member": "Ru(dmpd)2", "note": "None up to 923 K in RPBE. Perhaps lower in rev-vdW-DF2, r²SCAN+rVV10 and optB88-vdW. The precursor's carbon has no sink in the model's main runs, so any that stays shuts the face, and limits the growth by assumption. A lack of deposition by the precursor alone, or a window's upper end, is therefore no sign that it's stable. In the other limit, if its carbon can also become graphite with no barrier, which may be too easy, the precursor alone first goes on depositing at 200 °C in rev-vdW-DF2. Only bare C atoms and chains become graphite, so any other fragments can jam the face, and delay that by over 100 K."}, {"member": "Ru(hfac)2(CO)2", "note": "None up to 923 K in RPBE. Perhaps lower in optB88-vdW. The precursor's carbon has no sink in the model's main runs, so any that stays shuts the face, and limits the growth by assumption. A lack of deposition by the precursor alone, or a window's upper end, is therefore no sign that it's stable. In the other limit, if its carbon can also become graphite with no barrier, which may be too easy, the precursor alone still stops up to 650 °C in rev-vdW-DF2. Other residues, or fragments that don't reach bare C, can still shut the face, so that is no sign of stability either.", "rev-vdW-DF2": 348.0}, {"member": "Ru(tmm)(CO)3", "note": "Perhaps lower in rev-vdW-DF2, r²SCAN+rVV10, optB88-vdW and RPBE. The precursor's carbon has no sink in the model's main runs, so any that stays shuts the face, and limits the growth by assumption. A lack of deposition by the precursor alone, or a window's upper end, is therefore no sign that it's stable. In the other limit, if its carbon can also become graphite with no barrier, which may be too easy, the precursor alone first goes on depositing at 300 °C in rev-vdW-DF2. Only bare C atoms and chains become graphite, so any other fragments can jam the face, and delay that by over 100 K."}, {"member": "Ru3(CO)12", "note": "None up to 923 K in RPBE. The precursor's carbon has no sink in the model's main runs, so any that stays shuts the face, and limits the growth by assumption. A lack of deposition by the precursor alone, or a window's upper end, is therefore no sign that it's stable. In the other limit, if its carbon can also become graphite with no barrier, which may be too easy, the precursor alone first goes on depositing at 100 °C in rev-vdW-DF2. Only bare C atoms and chains become graphite, so any other fragments can jam the face, and delay that by over 100 K.", "rev-vdW-DF2": 848.0, "r²SCAN+rVV10": 898.0, "optB88-vdW": 848.0}, {"member": "RuCp2", "note": "None up to 923 K in RPBE. Perhaps lower in rev-vdW-DF2, r²SCAN+rVV10 and optB88-vdW. The precursor's carbon has no sink in the model's main runs, so any that stays shuts the face, and limits the growth by assumption. A lack of deposition by the precursor alone, or a window's upper end, is therefore no sign that it's stable. In the other limit, if its carbon can also become graphite with no barrier, which may be too easy, the precursor alone first goes on depositing at 375 °C in rev-vdW-DF2. Only bare C atoms and chains become graphite, so any other fragments can jam the face, and delay that by over 100 K."}, {"member": "[RuCl2(CO)3]2", "note": "None up to 923 K in rev-vdW-DF2, r²SCAN+rVV10, optB88-vdW and RPBE. The precursor's carbon has no sink in the model's main runs, so any that stays shuts the face, and limits the growth by assumption. A lack of deposition by the precursor alone, or a window's upper end, is therefore no sign that it's stable. In the other limit, if its carbon can also become graphite with no barrier, which may be too easy, the precursor alone first goes on depositing at 300 °C in rev-vdW-DF2. Only bare C atoms and chains become graphite, so any other fragments can jam the face, and delay that by over 100 K. RuCl3 (which is assumed to be as volatile as RuI3) leaves as fast as its vapour pressure in the model allows at 425 to 475 °C in rev-vdW-DF2; 375 to 550 °C in r²SCAN+rVV10; 425 to 525 °C in optB88-vdW. That rate is an upper bound, and the pressure can be several powers of ten off, so any etching, onset or end of growth there is unsure."}]}, {"quantity": "the lowest temperature at which the precursor by itself goes on depositing if its carbon can also become graphite with no barrier, in K", "methods_and_checks": ["Our own mean-field simulations of thermal ALD on one face of the film, every 25 °C from 50 to 650 °C, with rate constants from plane-wave DFT: rev-vdW-DF2's structures and vibrations, and each functional's single points. Doses are 10 Pa of the precursor for 2 s and 100 Pa of each co-reactant for 10 s. optB88-vdW is close kin to rev-vdW-DF2, and RPBE has no dispersion, which can give a molecule a false barrier to landing. The model has only the film's own surface and buries free carbon only where a quantity says so, so it can miss the decomposition that ends a real window. It assumes that by-products never return, so that an uphill cycle can run, that a dose of Si or B limits itself, and that just one layer of a compound film can react in a cycle, and mixes freely. It also assumes that H and a co-reactant's own species don't crowd the precursor's, though in DFT's layers they do. Many windows rest on that, so a note gives rev-vdW-DF2's value with shared crowding where it differs. Each cycle has its own list of steps, whose choice can change a carbon-bearing precursor's growth hundreds of times, and decide whether there is any. A full layer can jam, since a step's products need their whole size in it, which can give a false lack of growth. Growth can be very sensitive to those sizes: making one residue 7% smaller cut one cycle's a hundredfold, and giving fragments that differ only in H their own sizes, in place of one, moved some onsets by over 200 K, in several functionals alike. Growth counts as the film's where it's near its composition, the precursor doesn't go on depositing with its residues, and no one foreign solid stays favoured, with over one atom a nm² of its foreign elements on the face, through all the doses (in unlimited growth, the precursor's) of the last cycle, or of most of the last ones where they swing. One usually is after some dose, so a real film may be impure. Growth doesn't count as self-limited where a longer dose of the precursor, or of a co-reactant with Al or Zn, was found to raise the deposit steeply, to several layers. All four functionals put every checked deposition from a halide, a carbonyl or RuO4 too far uphill, by about half of its enthalpy's mean size, so a lack of growth, or etching, may be false even where they agree. This model missed our pass mark against published processes (70% of each outcome right, and temperatures within 50 K, better than guessing their median and 75% in order). So did an earlier version, whose cases guided its changes. It ran at its own doses, on flat faces, and is fitted to no case, but wasn't built blind to any. Growth counted, self-limited or not, at any temperature that the paper tried, unless one foreign solid stayed favoured. The figures are rev-vdW-DF2's. Its new cases are too few for a pass. Of 6 processes that grew the metal, it grew it in 3, but all of those are just old cases with one more dose. In 6 that grew an oxide or a nitride, it grew no metal, but nothing else either. For 7 precursors, its temperatures of decomposition were a mean 219 K from the published ones (42% of the absolute temperature; +162 K with its sign), or 120 K (23%; +40 K) if their carbon can become graphite, against 85 K for guessing their median. Many of the published ones are only upper bounds, and one is disputed. On the old cases, which are no test of the changes, it grew the metal in 19 of the 24 that did (RPBE in 4, and rev-vdW-DF2 in 2 if every adsorbate crowds every other), and wrongly in 3 of the 11 that didn't. It was off by 78 K (16%; +58 K) in 18 lowest reported temperatures of growth, against 47 K for guessing, and by 267 K (50%; +255 K) in 8 of decomposition, or 126 K (24%; +37 K) with graphite, against 86 K. Temperatures outside 50 to 650 °C count as those ends, and without graphite 9 of the 15 precursors didn't decompose below 650 °C. Most of the processes that grew the metal burn the ligands of Ru, Rh or Ir, and none confirms the model's growth from a chloride, or of a silicide or an aluminide. The model also missed our pass mark on published processes for Co, Cu, Ni, Pt, W and four nitrides, with no silicide or aluminide among them. They were listed beforehand, but the model was then changed after runs on closely related cycles, and a few weren't calculated. In rev-vdW-DF2 it grew the metal in 13 of 15 that did (7 if every adsorbate crowds every other, and 4 in RPBE), though two of those were only a Cu precursor's own decomposition. The count stayed at 13 until more of nitrogen's steps were added, which made it 14, but that came after these results had been seen, so the gain is no test. It grew the metal in just 2 of 12 more that had been set aside as poorer tests. It grew a conducting nitride in 2 of 10 that did, and only from 450 °C. Of 28 that gave an oxide, another nitride or nothing, it wrongly grew the conductor in 11 (4 with that crowding), and nothing in 14. With O₂ or O₃ as the only co-reactant, all 12 processes of Co, Cu, Ni and W really gave oxides, but it gave the metal in 7. It was off by a mean 122 K (23% of the absolute temperature; +89 K with its sign) in 11 lowest reported temperatures of growth, most of all on the nitrides, against 79 K for guessing their median. In 11 temperatures of decomposition, many only bounds and none on Cu or Ni, it was off by 264 K (51%; +264 K), or 135 K (26%; +84 K) with graphite, against 66 K. Those figures count as 650 °C the 2 that didn't grow below that, and the 7 that didn't decompose (1 with graphite)."], "members": [{"member": "Ru(C2H5)Cp(CO)2", "note": "The precursor's carbon has no sink in the model's main runs, so any that stays shuts the face, and limits the growth by assumption. A lack of deposition by the precursor alone, or a window's upper end, is therefore no sign that it's stable. In the other limit, if its carbon can also become graphite with no barrier, which may be too easy, the precursor alone first goes on depositing at 375 °C in rev-vdW-DF2. Only bare C atoms and chains become graphite, so any other fragments can jam the face, and delay that by over 100 K.", "rev-vdW-DF2": 648.0, "r²SCAN+rVV10": 673.0, "optB88-vdW": 623.0, "RPBE": 573.0}, {"member": "Ru(C6H6)(chd)", "note": "No temperature can be given in RPBE. Perhaps lower in rev-vdW-DF2, r²SCAN+rVV10 and optB88-vdW. The precursor's carbon has no sink in the model's main runs, so any that stays shuts the face, and limits the growth by assumption. A lack of deposition by the precursor alone, or a window's upper end, is therefore no sign that it's stable. In the other limit, if its carbon can also become graphite with no barrier, which may be too easy, the precursor alone first goes on depositing at 50 °C in rev-vdW-DF2. Only bare C atoms and chains become graphite, so any other fragments can jam the face, and delay that by over 100 K."}, {"member": "Ru(C6H6)(tmm)", "note": "No temperature can be given in RPBE. The precursor's carbon has no sink in the model's main runs, so any that stays shuts the face, and limits the growth by assumption. A lack of deposition by the precursor alone, or a window's upper end, is therefore no sign that it's stable. In the other limit, if its carbon can also become graphite with no barrier, which may be too easy, the precursor alone first goes on depositing at 275 °C in rev-vdW-DF2. Only bare C atoms and chains become graphite, so any other fragments can jam the face, and delay that by over 100 K.", "rev-vdW-DF2": 548.0, "r²SCAN+rVV10": 523.0, "optB88-vdW": 548.0}, {"member": "Ru(CH2CHCH2)2(cod)", "note": "No temperature can be given in RPBE. The precursor's carbon has no sink in the model's main runs, so any that stays shuts the face, and limits the growth by assumption. A lack of deposition by the precursor alone, or a window's upper end, is therefore no sign that it's stable. In the other limit, if its carbon can also become graphite with no barrier, which may be too easy, the precursor alone first goes on depositing at 350 °C in rev-vdW-DF2. Only bare C atoms and chains become graphite, so any other fragments can jam the face, and delay that by over 100 K.", "rev-vdW-DF2": 623.0, "r²SCAN+rVV10": 648.0, "optB88-vdW": 598.0}, {"member": "Ru(CH2CHCHCH2)(CO)3", "note": "As the precursor lands, a ligand already lets go of much of its hold on the metal, so its binding includes that, and its first barriers aren't those of the whole molecule. Whether a search finds such a form is partly chance, and can make similar precursors' binding differ by over 2 eV. The precursor's carbon has no sink in the model's main runs, so any that stays shuts the face, and limits the growth by assumption. A lack of deposition by the precursor alone, or a window's upper end, is therefore no sign that it's stable. In the other limit, if its carbon can also become graphite with no barrier, which may be too easy, the precursor alone first goes on depositing at 250 °C in rev-vdW-DF2. Only bare C atoms and chains become graphite, so any other fragments can jam the face, and delay that by over 100 K.", "rev-vdW-DF2": 523.0, "r²SCAN+rVV10": 523.0, "optB88-vdW": 523.0, "RPBE": 448.0}, {"member": "Ru(CH2CHCHCH2)(PhEt)", "note": "As the precursor lands, a ligand already lets go of much of its hold on the metal, so its binding includes that, and its first barriers aren't those of the whole molecule. Whether a search finds such a form is partly chance, and can make similar precursors' binding differ by over 2 eV. The precursor's carbon has no sink in the model's main runs, so any that stays shuts the face, and limits the growth by assumption. A lack of deposition by the precursor alone, or a window's upper end, is therefore no sign that it's stable. In the other limit, if its carbon can also become graphite with no barrier, which may be too easy, the precursor alone first goes on depositing at 200 °C in rev-vdW-DF2. Only bare C atoms and chains become graphite, so any other fragments can jam the face, and delay that by over 100 K.", "rev-vdW-DF2": 473.0, "r²SCAN+rVV10": 498.0, "optB88-vdW": 523.0, "RPBE": 448.0}, {"member": "Ru(CH3)Cp(CO)2", "note": "With shared crowding, 648 K. The precursor's carbon has no sink in the model's main runs, so any that stays shuts the face, and limits the growth by assumption. A lack of deposition by the precursor alone, or a window's upper end, is therefore no sign that it's stable. In the other limit, if its carbon can also become graphite with no barrier, which may be too easy, the precursor alone first goes on depositing at 400 °C in rev-vdW-DF2. Only bare C atoms and chains become graphite, so any other fragments can jam the face, and delay that by over 100 K.", "rev-vdW-DF2": 673.0, "r²SCAN+rVV10": 723.0, "optB88-vdW": 673.0, "RPBE": 573.0}, {"member": "Ru(CO)5", "note": "Perhaps lower in optB88-vdW and RPBE. The precursor's carbon has no sink in the model's main runs, so any that stays shuts the face, and limits the growth by assumption. A lack of deposition by the precursor alone, or a window's upper end, is therefore no sign that it's stable. In the other limit, if its carbon can also become graphite with no barrier, which may be too easy, the precursor alone first goes on depositing at 75 °C in rev-vdW-DF2. Only bare C atoms and chains become graphite, so any other fragments can jam the face, and delay that by over 100 K.", "rev-vdW-DF2": 348.0, "r²SCAN+rVV10": 398.0}, {"member": "Ru(EtCp)(dmpd)", "note": "No temperature can be given in RPBE. The precursor's carbon has no sink in the model's main runs, so any that stays shuts the face, and limits the growth by assumption. A lack of deposition by the precursor alone, or a window's upper end, is therefore no sign that it's stable. In the other limit, if its carbon can also become graphite with no barrier, which may be too easy, the precursor alone first goes on depositing at 250 °C in rev-vdW-DF2. Only bare C atoms and chains become graphite, so any other fragments can jam the face, and delay that by over 100 K.", "rev-vdW-DF2": 523.0, "r²SCAN+rVV10": 548.0, "optB88-vdW": 523.0}, {"member": "Ru(EtCp)2", "note": "No temperature can be given in RPBE. With shared crowding, 548 K. The precursor's carbon has no sink in the model's main runs, so any that stays shuts the face, and limits the growth by assumption. A lack of deposition by the precursor alone, or a window's upper end, is therefore no sign that it's stable. In the other limit, if its carbon can also become graphite with no barrier, which may be too easy, the precursor alone first goes on depositing at 250 °C in rev-vdW-DF2. Only bare C atoms and chains become graphite, so any other fragments can jam the face, and delay that by over 100 K.", "rev-vdW-DF2": 523.0, "r²SCAN+rVV10": 523.0, "optB88-vdW": 523.0}, {"member": "Ru(Me-amd)2(CO)2", "note": "No temperature can be given in RPBE. As the precursor lands, a ligand already lets go of much of its hold on the metal, so its binding includes that, and its first barriers aren't those of the whole molecule. Whether a search finds such a form is partly chance, and can make similar precursors' binding differ by over 2 eV. The precursor's carbon has no sink in the model's main runs, so any that stays shuts the face, and limits the growth by assumption. A lack of deposition by the precursor alone, or a window's upper end, is therefore no sign that it's stable. In the other limit, if its carbon can also become graphite with no barrier, which may be too easy, the precursor alone first goes on depositing at 175 °C in rev-vdW-DF2. Only bare C atoms and chains become graphite, so any other fragments can jam the face, and delay that by over 100 K.", "rev-vdW-DF2": 448.0, "r²SCAN+rVV10": 473.0, "optB88-vdW": 448.0}, {"member": "Ru(MeCp)2", "note": "No temperature can be given in RPBE. The precursor's carbon has no sink in the model's main runs, so any that stays shuts the face, and limits the growth by assumption. A lack of deposition by the precursor alone, or a window's upper end, is therefore no sign that it's stable. In the other limit, if its carbon can also become graphite with no barrier, which may be too easy, the precursor alone first goes on depositing at 375 °C in rev-vdW-DF2. Only bare C atoms and chains become graphite, so any other fragments can jam the face, and delay that by over 100 K.", "rev-vdW-DF2": 648.0, "r²SCAN+rVV10": 698.0, "optB88-vdW": 648.0}, {"member": "Ru(PhEt)(chd)", "note": "No temperature can be given in RPBE. With shared crowding, 523 K. The precursor's carbon has no sink in the model's main runs, so any that stays shuts the face, and limits the growth by assumption. A lack of deposition by the precursor alone, or a window's upper end, is therefore no sign that it's stable. In the other limit, if its carbon can also become graphite with no barrier, which may be too easy, the precursor alone first goes on depositing at 225 °C in rev-vdW-DF2. Only bare C atoms and chains become graphite, so any other fragments can jam the face, and delay that by over 100 K.", "rev-vdW-DF2": 498.0, "r²SCAN+rVV10": 548.0, "optB88-vdW": 498.0}, {"member": "Ru(acac)2(CO)2", "note": "No temperature can be given in RPBE. The precursor's carbon has no sink in the model's main runs, so any that stays shuts the face, and limits the growth by assumption. A lack of deposition by the precursor alone, or a window's upper end, is therefore no sign that it's stable. In the other limit, if its carbon can also become graphite with no barrier, which may be too easy, the precursor alone first goes on depositing at 175 °C in rev-vdW-DF2. Only bare C atoms and chains become graphite, so any other fragments can jam the face, and delay that by over 100 K.", "rev-vdW-DF2": 448.0, "r²SCAN+rVV10": 473.0, "optB88-vdW": 423.0}, {"member": "Ru(acac)3", "note": "No temperature can be given in RPBE. The precursor's carbon has no sink in the model's main runs, so any that stays shuts the face, and limits the growth by assumption. A lack of deposition by the precursor alone, or a window's upper end, is therefore no sign that it's stable. In the other limit, if its carbon can also become graphite with no barrier, which may be too easy, the precursor alone first goes on depositing at 175 °C in rev-vdW-DF2. Only bare C atoms and chains become graphite, so any other fragments can jam the face, and delay that by over 100 K.", "rev-vdW-DF2": 448.0, "r²SCAN+rVV10": 498.0, "optB88-vdW": 448.0}, {"member": "Ru(chd)(CO)3", "note": "The precursor's carbon has no sink in the model's main runs, so any that stays shuts the face, and limits the growth by assumption. A lack of deposition by the precursor alone, or a window's upper end, is therefore no sign that it's stable. In the other limit, if its carbon can also become graphite with no barrier, which may be too easy, the precursor alone first goes on depositing at 100 °C in rev-vdW-DF2. Only bare C atoms and chains become graphite, so any other fragments can jam the face, and delay that by over 100 K.", "optB88-vdW": 348.0}, {"member": "Ru(cod)(CO)3", "note": "The precursor's carbon has no sink in the model's main runs, so any that stays shuts the face, and limits the growth by assumption. A lack of deposition by the precursor alone, or a window's upper end, is therefore no sign that it's stable. In the other limit, if its carbon can also become graphite with no barrier, which may be too easy, the precursor alone first goes on depositing at 325 °C in rev-vdW-DF2. Only bare C atoms and chains become graphite, so any other fragments can jam the face, and delay that by over 100 K.", "rev-vdW-DF2": 598.0, "r²SCAN+rVV10": 623.0, "optB88-vdW": 673.0, "RPBE": 698.0}, {"member": "Ru(cymene)(chd)", "note": "No temperature can be given in RPBE. The precursor's carbon has no sink in the model's main runs, so any that stays shuts the face, and limits the growth by assumption. A lack of deposition by the precursor alone, or a window's upper end, is therefore no sign that it's stable. In the other limit, if its carbon can also become graphite with no barrier, which may be too easy, the precursor alone first goes on depositing at 250 °C in rev-vdW-DF2. Only bare C atoms and chains become graphite, so any other fragments can jam the face, and delay that by over 100 K.", "rev-vdW-DF2": 523.0, "r²SCAN+rVV10": 573.0, "optB88-vdW": 498.0}, {"member": "Ru(cymene)(tmm)", "note": "No temperature can be given in RPBE. The precursor's carbon has no sink in the model's main runs, so any that stays shuts the face, and limits the growth by assumption. A lack of deposition by the precursor alone, or a window's upper end, is therefore no sign that it's stable. In the other limit, if its carbon can also become graphite with no barrier, which may be too easy, the precursor alone first goes on depositing at 250 °C in rev-vdW-DF2. Only bare C atoms and chains become graphite, so any other fragments can jam the face, and delay that by over 100 K.", "rev-vdW-DF2": 523.0, "r²SCAN+rVV10": 573.0, "optB88-vdW": 523.0}, {"member": "Ru(dmbd)(CO)3", "note": "With shared crowding, 573 K. The precursor's carbon has no sink in the model's main runs, so any that stays shuts the face, and limits the growth by assumption. A lack of deposition by the precursor alone, or a window's upper end, is therefore no sign that it's stable. In the other limit, if its carbon can also become graphite with no barrier, which may be too easy, the precursor alone first goes on depositing at 275 °C in rev-vdW-DF2. Only bare C atoms and chains become graphite, so any other fragments can jam the face, and delay that by over 100 K.", "rev-vdW-DF2": 548.0, "r²SCAN+rVV10": 548.0, "optB88-vdW": 548.0, "RPBE": 473.0}, {"member": "Ru(dmpd)2", "note": "No temperature can be given in RPBE. The precursor's carbon has no sink in the model's main runs, so any that stays shuts the face, and limits the growth by assumption. A lack of deposition by the precursor alone, or a window's upper end, is therefore no sign that it's stable. In the other limit, if its carbon can also become graphite with no barrier, which may be too easy, the precursor alone first goes on depositing at 200 °C in rev-vdW-DF2. Only bare C atoms and chains become graphite, so any other fragments can jam the face, and delay that by over 100 K.", "rev-vdW-DF2": 473.0, "r²SCAN+rVV10": 498.0, "optB88-vdW": 473.0}, {"member": "Ru(hfac)2(CO)2", "note": "No temperature can be given in rev-vdW-DF2, r²SCAN+rVV10, optB88-vdW and RPBE. The precursor's carbon has no sink in the model's main runs, so any that stays shuts the face, and limits the growth by assumption. A lack of deposition by the precursor alone, or a window's upper end, is therefore no sign that it's stable. In the other limit, if its carbon can also become graphite with no barrier, which may be too easy, the precursor alone still stops up to 650 °C in rev-vdW-DF2. Other residues, or fragments that don't reach bare C, can still shut the face, so that is no sign of stability either."}, {"member": "Ru(tmm)(CO)3", "note": "The precursor's carbon has no sink in the model's main runs, so any that stays shuts the face, and limits the growth by assumption. A lack of deposition by the precursor alone, or a window's upper end, is therefore no sign that it's stable. In the other limit, if its carbon can also become graphite with no barrier, which may be too easy, the precursor alone first goes on depositing at 300 °C in rev-vdW-DF2. Only bare C atoms and chains become graphite, so any other fragments can jam the face, and delay that by over 100 K.", "rev-vdW-DF2": 573.0, "r²SCAN+rVV10": 598.0, "optB88-vdW": 573.0, "RPBE": 473.0}, {"member": "Ru3(CO)12", "note": "Perhaps lower in RPBE. The precursor's carbon has no sink in the model's main runs, so any that stays shuts the face, and limits the growth by assumption. A lack of deposition by the precursor alone, or a window's upper end, is therefore no sign that it's stable. In the other limit, if its carbon can also become graphite with no barrier, which may be too easy, the precursor alone first goes on depositing at 100 °C in rev-vdW-DF2. Only bare C atoms and chains become graphite, so any other fragments can jam the face, and delay that by over 100 K.", "r²SCAN+rVV10": 398.0, "optB88-vdW": 348.0}, {"member": "RuCp2", "note": "No temperature can be given in RPBE. The precursor's carbon has no sink in the model's main runs, so any that stays shuts the face, and limits the growth by assumption. A lack of deposition by the precursor alone, or a window's upper end, is therefore no sign that it's stable. In the other limit, if its carbon can also become graphite with no barrier, which may be too easy, the precursor alone first goes on depositing at 375 °C in rev-vdW-DF2. Only bare C atoms and chains become graphite, so any other fragments can jam the face, and delay that by over 100 K.", "rev-vdW-DF2": 648.0, "r²SCAN+rVV10": 673.0, "optB88-vdW": 623.0}, {"member": "[RuCl2(CO)3]2", "note": "The precursor's carbon has no sink in the model's main runs, so any that stays shuts the face, and limits the growth by assumption. A lack of deposition by the precursor alone, or a window's upper end, is therefore no sign that it's stable. In the other limit, if its carbon can also become graphite with no barrier, which may be too easy, the precursor alone first goes on depositing at 300 °C in rev-vdW-DF2. Only bare C atoms and chains become graphite, so any other fragments can jam the face, and delay that by over 100 K. RuCl3 (which is assumed to be as volatile as RuI3) leaves as fast as its vapour pressure in the model allows at 425 to 475 °C in rev-vdW-DF2; 375 to 550 °C in r²SCAN+rVV10; 425 to 525 °C in optB88-vdW. That rate is an upper bound, and the pressure can be several powers of ten off, so any etching, onset or end of growth there is unsure.", "rev-vdW-DF2": 573.0, "r²SCAN+rVV10": 623.0, "optB88-vdW": 598.0, "RPBE": 623.0}]}, {"quantity": "the width of the film's window of self-limited growth up to 400 °C, in K (25 for each temperature in it)", "methods_and_checks": ["Our own mean-field simulations of thermal ALD on one face of the film, every 25 °C from 50 to 650 °C, with rate constants from plane-wave DFT: rev-vdW-DF2's structures and vibrations, and each functional's single points. Doses are 10 Pa of the precursor for 2 s and 100 Pa of each co-reactant for 10 s. optB88-vdW is close kin to rev-vdW-DF2, and RPBE has no dispersion, which can give a molecule a false barrier to landing. The model has only the film's own surface and buries free carbon only where a quantity says so, so it can miss the decomposition that ends a real window. It assumes that by-products never return, so that an uphill cycle can run, that a dose of Si or B limits itself, and that just one layer of a compound film can react in a cycle, and mixes freely. It also assumes that H and a co-reactant's own species don't crowd the precursor's, though in DFT's layers they do. Many windows rest on that, so a note gives rev-vdW-DF2's value with shared crowding where it differs. Each cycle has its own list of steps, whose choice can change a carbon-bearing precursor's growth hundreds of times, and decide whether there is any. A full layer can jam, since a step's products need their whole size in it, which can give a false lack of growth. Growth can be very sensitive to those sizes: making one residue 7% smaller cut one cycle's a hundredfold, and giving fragments that differ only in H their own sizes, in place of one, moved some onsets by over 200 K, in several functionals alike. Growth counts as the film's where it's near its composition, the precursor doesn't go on depositing with its residues, and no one foreign solid stays favoured, with over one atom a nm² of its foreign elements on the face, through all the doses (in unlimited growth, the precursor's) of the last cycle, or of most of the last ones where they swing. One usually is after some dose, so a real film may be impure. Growth doesn't count as self-limited where a longer dose of the precursor, or of a co-reactant with Al or Zn, was found to raise the deposit steeply, to several layers. All four functionals put every checked deposition from a halide, a carbonyl or RuO4 too far uphill, by about half of its enthalpy's mean size, so a lack of growth, or etching, may be false even where they agree. This model missed our pass mark against published processes (70% of each outcome right, and temperatures within 50 K, better than guessing their median and 75% in order). So did an earlier version, whose cases guided its changes. It ran at its own doses, on flat faces, and is fitted to no case, but wasn't built blind to any. Growth counted, self-limited or not, at any temperature that the paper tried, unless one foreign solid stayed favoured. The figures are rev-vdW-DF2's. Its new cases are too few for a pass. Of 6 processes that grew the metal, it grew it in 3, but all of those are just old cases with one more dose. In 6 that grew an oxide or a nitride, it grew no metal, but nothing else either. For 7 precursors, its temperatures of decomposition were a mean 219 K from the published ones (42% of the absolute temperature; +162 K with its sign), or 120 K (23%; +40 K) if their carbon can become graphite, against 85 K for guessing their median. Many of the published ones are only upper bounds, and one is disputed. On the old cases, which are no test of the changes, it grew the metal in 19 of the 24 that did (RPBE in 4, and rev-vdW-DF2 in 2 if every adsorbate crowds every other), and wrongly in 3 of the 11 that didn't. It was off by 78 K (16%; +58 K) in 18 lowest reported temperatures of growth, against 47 K for guessing, and by 267 K (50%; +255 K) in 8 of decomposition, or 126 K (24%; +37 K) with graphite, against 86 K. Temperatures outside 50 to 650 °C count as those ends, and without graphite 9 of the 15 precursors didn't decompose below 650 °C. Most of the processes that grew the metal burn the ligands of Ru, Rh or Ir, and none confirms the model's growth from a chloride, or of a silicide or an aluminide. The model also missed our pass mark on published processes for Co, Cu, Ni, Pt, W and four nitrides, with no silicide or aluminide among them. They were listed beforehand, but the model was then changed after runs on closely related cycles, and a few weren't calculated. In rev-vdW-DF2 it grew the metal in 13 of 15 that did (7 if every adsorbate crowds every other, and 4 in RPBE), though two of those were only a Cu precursor's own decomposition. The count stayed at 13 until more of nitrogen's steps were added, which made it 14, but that came after these results had been seen, so the gain is no test. It grew the metal in just 2 of 12 more that had been set aside as poorer tests. It grew a conducting nitride in 2 of 10 that did, and only from 450 °C. Of 28 that gave an oxide, another nitride or nothing, it wrongly grew the conductor in 11 (4 with that crowding), and nothing in 14. With O₂ or O₃ as the only co-reactant, all 12 processes of Co, Cu, Ni and W really gave oxides, but it gave the metal in 7. It was off by a mean 122 K (23% of the absolute temperature; +89 K with its sign) in 11 lowest reported temperatures of growth, most of all on the nitrides, against 79 K for guessing their median. In 11 temperatures of decomposition, many only bounds and none on Cu or Ni, it was off by 264 K (51%; +264 K), or 135 K (26%; +84 K) with graphite, against 66 K. Those figures count as 650 °C the 2 that didn't grow below that, and the 7 that didn't decompose (1 with graphite)."], "members": [{"member": "Ru(C2H5)Cp(CO)2", "note": "The precursor's carbon has no sink in the model's main runs, so any that stays shuts the face, and limits the growth by assumption. A lack of deposition by the precursor alone, or a window's upper end, is therefore no sign that it's stable. In the other limit, if its carbon can also become graphite with no barrier, which may be too easy, the precursor alone first goes on depositing at 375 °C in rev-vdW-DF2. Only bare C atoms and chains become graphite, so any other fragments can jam the face, and delay that by over 100 K.", "rev-vdW-DF2": 0.0, "r²SCAN+rVV10": 0.0, "optB88-vdW": 0.0, "RPBE": 0.0}, {"member": "Ru(C6H6)(chd)", "note": "The precursor's carbon has no sink in the model's main runs, so any that stays shuts the face, and limits the growth by assumption. A lack of deposition by the precursor alone, or a window's upper end, is therefore no sign that it's stable. In the other limit, if its carbon can also become graphite with no barrier, which may be too easy, the precursor alone first goes on depositing at 50 °C in rev-vdW-DF2. Only bare C atoms and chains become graphite, so any other fragments can jam the face, and delay that by over 100 K.", "rev-vdW-DF2": 0.0, "r²SCAN+rVV10": 0.0, "optB88-vdW": 0.0, "RPBE": 0.0}, {"member": "Ru(C6H6)(tmm)", "note": "The precursor's carbon has no sink in the model's main runs, so any that stays shuts the face, and limits the growth by assumption. A lack of deposition by the precursor alone, or a window's upper end, is therefore no sign that it's stable. In the other limit, if its carbon can also become graphite with no barrier, which may be too easy, the precursor alone first goes on depositing at 275 °C in rev-vdW-DF2. Only bare C atoms and chains become graphite, so any other fragments can jam the face, and delay that by over 100 K.", "rev-vdW-DF2": 0.0, "r²SCAN+rVV10": 0.0, "optB88-vdW": 0.0, "RPBE": 0.0}, {"member": "Ru(CH2CHCH2)2(cod)", "note": "The precursor's carbon has no sink in the model's main runs, so any that stays shuts the face, and limits the growth by assumption. A lack of deposition by the precursor alone, or a window's upper end, is therefore no sign that it's stable. In the other limit, if its carbon can also become graphite with no barrier, which may be too easy, the precursor alone first goes on depositing at 350 °C in rev-vdW-DF2. Only bare C atoms and chains become graphite, so any other fragments can jam the face, and delay that by over 100 K.", "rev-vdW-DF2": 0.0, "r²SCAN+rVV10": 0.0, "optB88-vdW": 0.0, "RPBE": 0.0}, {"member": "Ru(CH2CHCHCH2)(CO)3", "note": "As the precursor lands, a ligand already lets go of much of its hold on the metal, so its binding includes that, and its first barriers aren't those of the whole molecule. Whether a search finds such a form is partly chance, and can make similar precursors' binding differ by over 2 eV. The precursor's carbon has no sink in the model's main runs, so any that stays shuts the face, and limits the growth by assumption. A lack of deposition by the precursor alone, or a window's upper end, is therefore no sign that it's stable. In the other limit, if its carbon can also become graphite with no barrier, which may be too easy, the precursor alone first goes on depositing at 250 °C in rev-vdW-DF2. Only bare C atoms and chains become graphite, so any other fragments can jam the face, and delay that by over 100 K.", "rev-vdW-DF2": 0.0, "r²SCAN+rVV10": 0.0, "optB88-vdW": 0.0, "RPBE": 0.0}, {"member": "Ru(CH2CHCHCH2)(PhEt)", "note": "As the precursor lands, a ligand already lets go of much of its hold on the metal, so its binding includes that, and its first barriers aren't those of the whole molecule. Whether a search finds such a form is partly chance, and can make similar precursors' binding differ by over 2 eV. The precursor's carbon has no sink in the model's main runs, so any that stays shuts the face, and limits the growth by assumption. A lack of deposition by the precursor alone, or a window's upper end, is therefore no sign that it's stable. In the other limit, if its carbon can also become graphite with no barrier, which may be too easy, the precursor alone first goes on depositing at 200 °C in rev-vdW-DF2. Only bare C atoms and chains become graphite, so any other fragments can jam the face, and delay that by over 100 K.", "rev-vdW-DF2": 0.0, "r²SCAN+rVV10": 0.0, "optB88-vdW": 0.0, "RPBE": 0.0}, {"member": "Ru(CH3)Cp(CO)2", "note": "The precursor's carbon has no sink in the model's main runs, so any that stays shuts the face, and limits the growth by assumption. A lack of deposition by the precursor alone, or a window's upper end, is therefore no sign that it's stable. In the other limit, if its carbon can also become graphite with no barrier, which may be too easy, the precursor alone first goes on depositing at 400 °C in rev-vdW-DF2. Only bare C atoms and chains become graphite, so any other fragments can jam the face, and delay that by over 100 K.", "rev-vdW-DF2": 0.0, "r²SCAN+rVV10": 0.0, "optB88-vdW": 0.0, "RPBE": 0.0}, {"member": "Ru(CO)5", "note": "The precursor's carbon has no sink in the model's main runs, so any that stays shuts the face, and limits the growth by assumption. A lack of deposition by the precursor alone, or a window's upper end, is therefore no sign that it's stable. In the other limit, if its carbon can also become graphite with no barrier, which may be too easy, the precursor alone first goes on depositing at 75 °C in rev-vdW-DF2. Only bare C atoms and chains become graphite, so any other fragments can jam the face, and delay that by over 100 K. At 200 to 225 °C in optB88-vdW the cycles don't settle, but swing, and their mean is given. Such swings need the model's uniform layer, and may not be real.", "rev-vdW-DF2": 0.0, "r²SCAN+rVV10": 0.0, "optB88-vdW": 0.0, "RPBE": 0.0}, {"member": "Ru(EtCp)(dmpd)", "note": "The precursor's carbon has no sink in the model's main runs, so any that stays shuts the face, and limits the growth by assumption. A lack of deposition by the precursor alone, or a window's upper end, is therefore no sign that it's stable. In the other limit, if its carbon can also become graphite with no barrier, which may be too easy, the precursor alone first goes on depositing at 250 °C in rev-vdW-DF2. Only bare C atoms and chains become graphite, so any other fragments can jam the face, and delay that by over 100 K.", "rev-vdW-DF2": 0.0, "r²SCAN+rVV10": 0.0, "optB88-vdW": 0.0, "RPBE": 0.0}, {"member": "Ru(EtCp)2", "note": "The precursor's carbon has no sink in the model's main runs, so any that stays shuts the face, and limits the growth by assumption. A lack of deposition by the precursor alone, or a window's upper end, is therefore no sign that it's stable. In the other limit, if its carbon can also become graphite with no barrier, which may be too easy, the precursor alone first goes on depositing at 250 °C in rev-vdW-DF2. Only bare C atoms and chains become graphite, so any other fragments can jam the face, and delay that by over 100 K.", "rev-vdW-DF2": 0.0, "r²SCAN+rVV10": 0.0, "optB88-vdW": 0.0, "RPBE": 0.0}, {"member": "Ru(Me-amd)2(CO)2", "note": "As the precursor lands, a ligand already lets go of much of its hold on the metal, so its binding includes that, and its first barriers aren't those of the whole molecule. Whether a search finds such a form is partly chance, and can make similar precursors' binding differ by over 2 eV. The precursor's carbon has no sink in the model's main runs, so any that stays shuts the face, and limits the growth by assumption. A lack of deposition by the precursor alone, or a window's upper end, is therefore no sign that it's stable. In the other limit, if its carbon can also become graphite with no barrier, which may be too easy, the precursor alone first goes on depositing at 175 °C in rev-vdW-DF2. Only bare C atoms and chains become graphite, so any other fragments can jam the face, and delay that by over 100 K.", "rev-vdW-DF2": 0.0, "r²SCAN+rVV10": 0.0, "optB88-vdW": 0.0, "RPBE": 0.0}, {"member": "Ru(MeCp)2", "note": "The precursor's carbon has no sink in the model's main runs, so any that stays shuts the face, and limits the growth by assumption. A lack of deposition by the precursor alone, or a window's upper end, is therefore no sign that it's stable. In the other limit, if its carbon can also become graphite with no barrier, which may be too easy, the precursor alone first goes on depositing at 375 °C in rev-vdW-DF2. Only bare C atoms and chains become graphite, so any other fragments can jam the face, and delay that by over 100 K.", "rev-vdW-DF2": 0.0, "r²SCAN+rVV10": 0.0, "optB88-vdW": 0.0, "RPBE": 0.0}, {"member": "Ru(PF3)5", "rev-vdW-DF2": 0.0, "r²SCAN+rVV10": 0.0, "optB88-vdW": 0.0, "RPBE": 0.0}, {"member": "Ru(PhEt)(chd)", "note": "The precursor's carbon has no sink in the model's main runs, so any that stays shuts the face, and limits the growth by assumption. A lack of deposition by the precursor alone, or a window's upper end, is therefore no sign that it's stable. In the other limit, if its carbon can also become graphite with no barrier, which may be too easy, the precursor alone first goes on depositing at 225 °C in rev-vdW-DF2. Only bare C atoms and chains become graphite, so any other fragments can jam the face, and delay that by over 100 K.", "rev-vdW-DF2": 0.0, "r²SCAN+rVV10": 0.0, "optB88-vdW": 0.0, "RPBE": 0.0}, {"member": "Ru(acac)2(CO)2", "note": "The precursor's carbon has no sink in the model's main runs, so any that stays shuts the face, and limits the growth by assumption. A lack of deposition by the precursor alone, or a window's upper end, is therefore no sign that it's stable. In the other limit, if its carbon can also become graphite with no barrier, which may be too easy, the precursor alone first goes on depositing at 175 °C in rev-vdW-DF2. Only bare C atoms and chains become graphite, so any other fragments can jam the face, and delay that by over 100 K.", "rev-vdW-DF2": 0.0, "r²SCAN+rVV10": 0.0, "optB88-vdW": 0.0, "RPBE": 0.0}, {"member": "Ru(acac)3", "note": "The precursor's carbon has no sink in the model's main runs, so any that stays shuts the face, and limits the growth by assumption. A lack of deposition by the precursor alone, or a window's upper end, is therefore no sign that it's stable. In the other limit, if its carbon can also become graphite with no barrier, which may be too easy, the precursor alone first goes on depositing at 175 °C in rev-vdW-DF2. Only bare C atoms and chains become graphite, so any other fragments can jam the face, and delay that by over 100 K.", "rev-vdW-DF2": 0.0, "r²SCAN+rVV10": 0.0, "optB88-vdW": 0.0, "RPBE": 0.0}, {"member": "Ru(chd)(CO)3", "note": "The precursor's carbon has no sink in the model's main runs, so any that stays shuts the face, and limits the growth by assumption. A lack of deposition by the precursor alone, or a window's upper end, is therefore no sign that it's stable. In the other limit, if its carbon can also become graphite with no barrier, which may be too easy, the precursor alone first goes on depositing at 100 °C in rev-vdW-DF2. Only bare C atoms and chains become graphite, so any other fragments can jam the face, and delay that by over 100 K. ", "rev-vdW-DF2": 0.0, "r²SCAN+rVV10": 0.0, "optB88-vdW": 0.0, "RPBE": 0.0}, {"member": "Ru(cod)(CO)3", "note": "The precursor's carbon has no sink in the model's main runs, so any that stays shuts the face, and limits the growth by assumption. A lack of deposition by the precursor alone, or a window's upper end, is therefore no sign that it's stable. In the other limit, if its carbon can also become graphite with no barrier, which may be too easy, the precursor alone first goes on depositing at 325 °C in rev-vdW-DF2. Only bare C atoms and chains become graphite, so any other fragments can jam the face, and delay that by over 100 K.", "rev-vdW-DF2": 0.0, "r²SCAN+rVV10": 0.0, "optB88-vdW": 0.0, "RPBE": 0.0}, {"member": "Ru(cymene)(chd)", "note": "The precursor's carbon has no sink in the model's main runs, so any that stays shuts the face, and limits the growth by assumption. A lack of deposition by the precursor alone, or a window's upper end, is therefore no sign that it's stable. In the other limit, if its carbon can also become graphite with no barrier, which may be too easy, the precursor alone first goes on depositing at 250 °C in rev-vdW-DF2. Only bare C atoms and chains become graphite, so any other fragments can jam the face, and delay that by over 100 K.", "rev-vdW-DF2": 0.0, "r²SCAN+rVV10": 0.0, "optB88-vdW": 0.0, "RPBE": 0.0}, {"member": "Ru(cymene)(tmm)", "note": "The precursor's carbon has no sink in the model's main runs, so any that stays shuts the face, and limits the growth by assumption. A lack of deposition by the precursor alone, or a window's upper end, is therefore no sign that it's stable. In the other limit, if its carbon can also become graphite with no barrier, which may be too easy, the precursor alone first goes on depositing at 250 °C in rev-vdW-DF2. Only bare C atoms and chains become graphite, so any other fragments can jam the face, and delay that by over 100 K.", "rev-vdW-DF2": 0.0, "r²SCAN+rVV10": 0.0, "optB88-vdW": 0.0, "RPBE": 0.0}, {"member": "Ru(dmbd)(CO)3", "note": "The precursor's carbon has no sink in the model's main runs, so any that stays shuts the face, and limits the growth by assumption. A lack of deposition by the precursor alone, or a window's upper end, is therefore no sign that it's stable. In the other limit, if its carbon can also become graphite with no barrier, which may be too easy, the precursor alone first goes on depositing at 275 °C in rev-vdW-DF2. Only bare C atoms and chains become graphite, so any other fragments can jam the face, and delay that by over 100 K.", "rev-vdW-DF2": 0.0, "r²SCAN+rVV10": 0.0, "optB88-vdW": 0.0, "RPBE": 0.0}, {"member": "Ru(dmpd)2", "note": "The precursor's carbon has no sink in the model's main runs, so any that stays shuts the face, and limits the growth by assumption. A lack of deposition by the precursor alone, or a window's upper end, is therefore no sign that it's stable. In the other limit, if its carbon can also become graphite with no barrier, which may be too easy, the precursor alone first goes on depositing at 200 °C in rev-vdW-DF2. Only bare C atoms and chains become graphite, so any other fragments can jam the face, and delay that by over 100 K.", "rev-vdW-DF2": 0.0, "r²SCAN+rVV10": 0.0, "optB88-vdW": 0.0, "RPBE": 0.0}, {"member": "Ru(hfac)2(CO)2", "note": "The precursor's carbon has no sink in the model's main runs, so any that stays shuts the face, and limits the growth by assumption. A lack of deposition by the precursor alone, or a window's upper end, is therefore no sign that it's stable. In the other limit, if its carbon can also become graphite with no barrier, which may be too easy, the precursor alone still stops up to 650 °C in rev-vdW-DF2. Other residues, or fragments that don't reach bare C, can still shut the face, so that is no sign of stability either.", "rev-vdW-DF2": 0.0, "r²SCAN+rVV10": 0.0, "optB88-vdW": 0.0, "RPBE": 0.0}, {"member": "Ru(tmm)(CO)3", "note": "The precursor's carbon has no sink in the model's main runs, so any that stays shuts the face, and limits the growth by assumption. A lack of deposition by the precursor alone, or a window's upper end, is therefore no sign that it's stable. In the other limit, if its carbon can also become graphite with no barrier, which may be too easy, the precursor alone first goes on depositing at 300 °C in rev-vdW-DF2. Only bare C atoms and chains become graphite, so any other fragments can jam the face, and delay that by over 100 K.", "rev-vdW-DF2": 0.0, "r²SCAN+rVV10": 0.0, "optB88-vdW": 0.0, "RPBE": 0.0}, {"member": "Ru3(CO)12", "note": "The precursor's carbon has no sink in the model's main runs, so any that stays shuts the face, and limits the growth by assumption. A lack of deposition by the precursor alone, or a window's upper end, is therefore no sign that it's stable. In the other limit, if its carbon can also become graphite with no barrier, which may be too easy, the precursor alone first goes on depositing at 100 °C in rev-vdW-DF2. Only bare C atoms and chains become graphite, so any other fragments can jam the face, and delay that by over 100 K. At 225 °C in optB88-vdW the cycles don't settle, but swing, and their mean is given. Such swings need the model's uniform layer, and may not be real.", "rev-vdW-DF2": 0.0, "r²SCAN+rVV10": 0.0, "optB88-vdW": 0.0, "RPBE": 0.0}, {"member": "RuCl4", "note": "RuCl3 (which is assumed to be as volatile as RuI3) leaves as fast as its vapour pressure in the model allows at 400 to 600 °C in rev-vdW-DF2; 350 to 600 °C in r²SCAN+rVV10; 425 to 650 °C in optB88-vdW. That rate is an upper bound, and the pressure can be several powers of ten off, so any etching, onset or end of growth there is unsure. Each functional takes free RuCl4 at its own lowest spin, with 0 unpaired electrons in rev-vdW-DF2, but 4 in r²SCAN+rVV10. On the face they all began from rev-vdW-DF2's spin, so one that favours another may bind it too weakly, by up to several tenths of an eV.", "rev-vdW-DF2": 0.0, "r²SCAN+rVV10": 0.0, "optB88-vdW": 0.0, "RPBE": 0.0}, {"member": "RuCp2", "note": "The precursor's carbon has no sink in the model's main runs, so any that stays shuts the face, and limits the growth by assumption. A lack of deposition by the precursor alone, or a window's upper end, is therefore no sign that it's stable. In the other limit, if its carbon can also become graphite with no barrier, which may be too easy, the precursor alone first goes on depositing at 375 °C in rev-vdW-DF2. Only bare C atoms and chains become graphite, so any other fragments can jam the face, and delay that by over 100 K.", "rev-vdW-DF2": 0.0, "r²SCAN+rVV10": 0.0, "optB88-vdW": 0.0, "RPBE": 0.0}, {"member": "RuF5", "note": "RuF4 (which is assumed to be as volatile as RhF4) leaves as fast as its vapour pressure in the model allows at 150 °C in optB88-vdW. That rate is an upper bound, and the pressure can be several powers of ten off, so any etching, onset or end of growth there is unsure.", "rev-vdW-DF2": 0.0, "r²SCAN+rVV10": 0.0, "optB88-vdW": 0.0, "RPBE": 0.0}, {"member": "RuH2(PF3)4", "rev-vdW-DF2": 0.0, "r²SCAN+rVV10": 0.0, "optB88-vdW": 0.0, "RPBE": 0.0}, {"member": "RuO4", "note": "RuO3 leaves as fast as its vapour pressure in the model allows at 425 to 650 °C in rev-vdW-DF2; 625 to 650 °C in r²SCAN+rVV10; 450 to 650 °C in optB88-vdW. That rate is an upper bound, and the pressure can be several powers of ten off, so any etching, onset or end of growth there is unsure. Up to 400 °C the film is etched as RuO3 in only some functionals (375 to 400 °C in RPBE), so that may be their error. At 375 °C that gas's vapour pressure is about 1e-7 Pa in rev-vdW-DF2, 1e-12 Pa in r²SCAN+rVV10, 1e-7 Pa in optB88-vdW and 1e4 Pa in RPBE.", "rev-vdW-DF2": 0.0, "r²SCAN+rVV10": 0.0, "optB88-vdW": 0.0, "RPBE": 0.0}, {"member": "RuOF4", "note": "RuF4 (which is assumed to be as volatile as RhF4) leaves as fast as its vapour pressure in the model allows at 100 °C in rev-vdW-DF2; 150 to 175 °C in r²SCAN+rVV10. That rate is an upper bound, and the pressure can be several powers of ten off, so any etching, onset or end of growth there is unsure. Up to 400 °C the film is etched as RuOF3 (which is assumed to be as volatile as MoOF3) in only some functionals (350 to 400 °C in RPBE), so that may be their error.", "rev-vdW-DF2": 0.0, "r²SCAN+rVV10": 0.0, "optB88-vdW": 0.0, "RPBE": 0.0}, {"member": "[RuCl2(CO)3]2", "note": "The precursor's carbon has no sink in the model's main runs, so any that stays shuts the face, and limits the growth by assumption. A lack of deposition by the precursor alone, or a window's upper end, is therefore no sign that it's stable. In the other limit, if its carbon can also become graphite with no barrier, which may be too easy, the precursor alone first goes on depositing at 300 °C in rev-vdW-DF2. Only bare C atoms and chains become graphite, so any other fragments can jam the face, and delay that by over 100 K. RuCl3 (which is assumed to be as volatile as RuI3) leaves as fast as its vapour pressure in the model allows at 425 to 475 °C in rev-vdW-DF2; 375 to 550 °C in r²SCAN+rVV10; 425 to 525 °C in optB88-vdW. That rate is an upper bound, and the pressure can be several powers of ten off, so any etching, onset or end of growth there is unsure.", "rev-vdW-DF2": 0.0, "r²SCAN+rVV10": 0.0, "optB88-vdW": 0.0, "RPBE": 0.0}], "agreement": {"margin": 25.0, "all methods but RPBE": {"on_each_member's_sign": {"agree": 0, "disagree": 0, "too_close_to_tell": 32}, "on_each_pair's_order": {"agree": 0, "disagree": 0, "too_close_to_tell": 496}}, "all methods": {"on_each_member's_sign": {"agree": 0, "disagree": 0, "too_close_to_tell": 32}, "on_each_pair's_order": {"agree": 0, "disagree": 0, "too_close_to_tell": 496}}, "r²SCAN+rVV10 against rev-vdW-DF2": {"on_each_member's_sign": {"agree": 0, "disagree": 0, "too_close_to_tell": 32}, "on_each_pair's_order": {"agree": 0, "disagree": 0, "too_close_to_tell": 496}, "mean_difference": 0.0, "mean_absolute_difference_as_percent_of_the_mean_size": null, "mean_absolute_difference_in_changes_between_members_as_percent_of_their_mean_size": null}, "optB88-vdW against rev-vdW-DF2": {"on_each_member's_sign": {"agree": 0, "disagree": 0, "too_close_to_tell": 32}, "on_each_pair's_order": {"agree": 0, "disagree": 0, "too_close_to_tell": 496}, "mean_difference": 0.0, "mean_absolute_difference_as_percent_of_the_mean_size": null, "mean_absolute_difference_in_changes_between_members_as_percent_of_their_mean_size": null}, "RPBE against rev-vdW-DF2": {"on_each_member's_sign": {"agree": 0, "disagree": 0, "too_close_to_tell": 32}, "on_each_pair's_order": {"agree": 0, "disagree": 0, "too_close_to_tell": 496}, "mean_difference": 0.0, "mean_absolute_difference_as_percent_of_the_mean_size": null, "mean_absolute_difference_in_changes_between_members_as_percent_of_their_mean_size": null}}}]}